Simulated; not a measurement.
{"series": "Thermal ALD on Ir(211) with O3 and then H2", "what_changes": "the metal's precursor", "about": "These values are gathered from the members' own records, and the series may have further members that aren't given here. A pair of members is compared in the methods that have both. The methods disagree on it if two put it in opposite orders, each by more than any stated margin, and it's otherwise too close to tell if one is within that margin. Signs are counted likewise. A percentage is null where the mean size is within the margin. Agreement between methods doesn't show that they're right.", "quantities": [{"quantity": "the lowest temperature at which the film grows, limited or not, in K", "methods_and_checks": ["Our own mean-field simulations of thermal ALD on one face of the film, every 25 °C from 50 to 650 °C, with rate constants from plane-wave DFT: rev-vdW-DF2's structures and vibrations, and each functional's single points. Doses are 10 Pa of the precursor for 2 s and 100 Pa of each co-reactant for 10 s. optB88-vdW is close kin to rev-vdW-DF2, and RPBE has no dispersion, which can give a molecule a false barrier to landing. The model has only the film's own surface and buries free carbon only where a quantity says so, so it can miss the decomposition that ends a real window. It assumes that by-products never return, so that an uphill cycle can run, that a dose of Si or B limits itself, and that just one layer of a compound film can react in a cycle, and mixes freely. It also assumes that H and a co-reactant's own species don't crowd the precursor's, though in DFT's layers they do. Many windows rest on that, so a note gives rev-vdW-DF2's value with shared crowding where it differs. Each cycle has its own list of steps, whose choice can change a carbon-bearing precursor's growth hundreds of times, and decide whether there is any. A full layer can jam, since a step's products need their whole size in it, which can give a false lack of growth. Growth can be very sensitive to those sizes: making one residue 7% smaller cut one cycle's a hundredfold, and giving fragments that differ only in H their own sizes, in place of one, moved some onsets by over 200 K, in several functionals alike. Growth counts as the film's where it's near its composition, the precursor doesn't go on depositing with its residues, and no one foreign solid stays favoured, with over one atom a nm² of its foreign elements on the face, through all the doses (in unlimited growth, the precursor's) of the last cycle, or of most of the last ones where they swing. One usually is after some dose, so a real film may be impure. Growth doesn't count as self-limited where a longer dose of the precursor, or of a co-reactant with Al or Zn, was found to raise the deposit steeply, to several layers. All four functionals put every checked deposition from a halide, a carbonyl or RuO4 too far uphill, by about half of its enthalpy's mean size, so a lack of growth, or etching, may be false even where they agree. This model missed our pass mark against published processes (70% of each outcome right, and temperatures within 50 K, better than guessing their median and 75% in order). So did an earlier version, whose cases guided its changes. It ran at its own doses, on flat faces, and is fitted to no case, but wasn't built blind to any. Growth counted, self-limited or not, at any temperature that the paper tried, unless one foreign solid stayed favoured. The figures are rev-vdW-DF2's. Its new cases are too few for a pass. Of 6 processes that grew the metal, it grew it in 3, but all of those are just old cases with one more dose. In 6 that grew an oxide or a nitride, it grew no metal, but nothing else either. For 7 precursors, its temperatures of decomposition were a mean 219 K from the published ones (42% of the absolute temperature; +162 K with its sign), or 120 K (23%; +40 K) if their carbon can become graphite, against 85 K for guessing their median. Many of the published ones are only upper bounds, and one is disputed. On the old cases, which are no test of the changes, it grew the metal in 19 of the 24 that did (RPBE in 4, and rev-vdW-DF2 in 2 if every adsorbate crowds every other), and wrongly in 3 of the 11 that didn't. It was off by 78 K (16%; +58 K) in 18 lowest reported temperatures of growth, against 47 K for guessing, and by 267 K (50%; +255 K) in 8 of decomposition, or 126 K (24%; +37 K) with graphite, against 86 K. Temperatures outside 50 to 650 °C count as those ends, and without graphite 9 of the 15 precursors didn't decompose below 650 °C. Most of the processes that grew the metal burn the ligands of Ru, Rh or Ir, and none confirms the model's growth from a chloride, or of a silicide or an aluminide. The model also missed our pass mark on published processes for Co, Cu, Ni, Pt, W and four nitrides, with no silicide or aluminide among them. They were listed beforehand, but the model was then changed after runs on closely related cycles, and a few weren't calculated. In rev-vdW-DF2 it grew the metal in 13 of 15 that did (7 if every adsorbate crowds every other, and 4 in RPBE), though two of those were only a Cu precursor's own decomposition. The count stayed at 13 until more of nitrogen's steps were added, which made it 14, but that came after these results had been seen, so the gain is no test. It grew the metal in just 2 of 12 more that had been set aside as poorer tests. It grew a conducting nitride in 2 of 10 that did, and only from 450 °C. Of 28 that gave an oxide, another nitride or nothing, it wrongly grew the conductor in 11 (4 with that crowding), and nothing in 14. With O₂ or O₃ as the only co-reactant, all 12 processes of Co, Cu, Ni and W really gave oxides, but it gave the metal in 7. It was off by a mean 122 K (23% of the absolute temperature; +89 K with its sign) in 11 lowest reported temperatures of growth, most of all on the nitrides, against 79 K for guessing their median. In 11 temperatures of decomposition, many only bounds and none on Cu or Ni, it was off by 264 K (51%; +264 K), or 135 K (26%; +84 K) with graphite, against 66 K. Those figures count as 650 °C the 2 that didn't grow below that, and the 7 that didn't decompose (1 with graphite)."], "members": [{"member": "Ir(C2H4)2(acac)", "note": "None up to 923 K in RPBE. The model keeps such atoms on top, for another dose to remove, so a real film may be less pure, or that solid. In the model all sites are alike, and each fragment and top has the best place that was found, so on this face every site can act as the step's edge, and the terraces have no paths of their own. The precursor's carbon has no sink in the model's main runs, so any that stays shuts the face, and limits the growth by assumption. A lack of deposition by the precursor alone, or a window's upper end, is therefore no sign that it's stable. In the other limit, if its carbon can also become graphite with no barrier, which may be too easy, the precursor alone first goes on depositing at 200 °C in rev-vdW-DF2. Only bare C atoms and chains become graphite, so any other fragments can jam the face, and delay that by over 100 K. IrO2 or IrO3 leaves as fast as its vapour pressure in the model allows at 325 and 400 to 650 °C in rev-vdW-DF2; 500 to 650 °C in r²SCAN+rVV10; 325 to 650 °C in optB88-vdW; 75 °C in RPBE. That rate is an upper bound, and the pressure can be several powers of ten off, so any etching, onset or end of growth there is unsure. Up to 400 °C the film is etched as IrO3 in only some functionals (400 °C in rev-vdW-DF2; 400 °C in optB88-vdW; 50 to 400 °C in RPBE), so that may be their error. At 50 °C that gas's vapour pressure is about 1e-21 Pa in rev-vdW-DF2, 1e-30 Pa in r²SCAN+rVV10, 1e-22 Pa in optB88-vdW and 1e2 Pa in RPBE.", "rev-vdW-DF2": 423.0, "r²SCAN+rVV10": 423.0}, {"member": "Ir(C2H4)2Cp", "note": "None up to 923 K in RPBE. The model keeps such atoms on top, for another dose to remove, so a real film may be less pure, or that solid. In the model all sites are alike, and each fragment and top has the best place that was found, so on this face every site can act as the step's edge, and the terraces have no paths of their own. As the precursor lands, a ligand already lets go of much of its hold on the metal, so its binding includes that, and its first barriers aren't those of the whole molecule. Whether a search finds such a form is partly chance, and can make similar precursors' binding differ by over 2 eV. The precursor's carbon has no sink in the model's main runs, so any that stays shuts the face, and limits the growth by assumption. A lack of deposition by the precursor alone, or a window's upper end, is therefore no sign that it's stable. In the other limit, if its carbon can also become graphite with no barrier, which may be too easy, the precursor alone first goes on depositing at 400 °C in rev-vdW-DF2. Only bare C atoms and chains become graphite, so any other fragments can jam the face, and delay that by over 100 K. IrO2 or IrO3 leaves as fast as its vapour pressure in the model allows at 325 and 400 to 650 °C in rev-vdW-DF2; 500 to 650 °C in r²SCAN+rVV10; 325 to 650 °C in optB88-vdW; 75 °C in RPBE. That rate is an upper bound, and the pressure can be several powers of ten off, so any etching, onset or end of growth there is unsure. Up to 400 °C the film is etched as IrO3 in only some functionals (400 °C in rev-vdW-DF2; 50 to 400 °C in RPBE), so that may be their error. At 50 °C that gas's vapour pressure is about 1e-21 Pa in rev-vdW-DF2, 1e-30 Pa in r²SCAN+rVV10, 1e-22 Pa in optB88-vdW and 1e2 Pa in RPBE.", "rev-vdW-DF2": 348.0, "r²SCAN+rVV10": 523.0}, {"member": "Ir(CH2CHCH2)(CO)3", "note": "None up to 923 K in rev-vdW-DF2, optB88-vdW and RPBE. Perhaps lower in r²SCAN+rVV10. How much of it would form wasn't calculated. In the model all sites are alike, and each fragment and top has the best place that was found, so on this face every site can act as the step's edge, and the terraces have no paths of their own. As the precursor lands, a ligand already lets go of much of its hold on the metal, so its binding includes that, and its first barriers aren't those of the whole molecule. Whether a search finds such a form is partly chance, and can make similar precursors' binding differ by over 2 eV. The precursor's carbon has no sink in the model's main runs, so any that stays shuts the face, and limits the growth by assumption. A lack of deposition by the precursor alone, or a window's upper end, is therefore no sign that it's stable. In the other limit, if its carbon can also become graphite with no barrier, which may be too easy, the precursor alone first goes on depositing at 50 °C in rev-vdW-DF2. Only bare C atoms and chains become graphite, so any other fragments can jam the face, and delay that by over 100 K. IrO2 or IrO3 leaves as fast as its vapour pressure in the model allows at 325 and 400 to 650 °C in rev-vdW-DF2; 500 to 650 °C in r²SCAN+rVV10; 325 to 650 °C in optB88-vdW; 75 °C in RPBE. That rate is an upper bound, and the pressure can be several powers of ten off, so any etching, onset or end of growth there is unsure. Up to 400 °C the film is etched as IrO3 in only some functionals (50 to 400 °C in RPBE), so that may be their error. At 50 °C that gas's vapour pressure is about 1e-21 Pa in rev-vdW-DF2, 1e-30 Pa in r²SCAN+rVV10, 1e-22 Pa in optB88-vdW and 1e2 Pa in RPBE.", "r²SCAN+rVV10": 323.0}, {"member": "Ir(CH2CHCH2)3", "note": "None up to 923 K in RPBE. With shared crowding, none. How much of it would form wasn't calculated. The model keeps such atoms on top, for another dose to remove, so a real film may be less pure, or that solid. In the model all sites are alike, and each fragment and top has the best place that was found, so on this face every site can act as the step's edge, and the terraces have no paths of their own. As the precursor lands, a ligand already lets go of much of its hold on the metal, so its binding includes that, and its first barriers aren't those of the whole molecule. Whether a search finds such a form is partly chance, and can make similar precursors' binding differ by over 2 eV. The precursor's carbon has no sink in the model's main runs, so any that stays shuts the face, and limits the growth by assumption. A lack of deposition by the precursor alone, or a window's upper end, is therefore no sign that it's stable. In the other limit, if its carbon can also become graphite with no barrier, which may be too easy, the precursor alone first goes on depositing at 50 °C in rev-vdW-DF2. Only bare C atoms and chains become graphite, so any other fragments can jam the face, and delay that by over 100 K. IrO2 or IrO3 leaves as fast as its vapour pressure in the model allows at 325 and 400 to 650 °C in rev-vdW-DF2; 500 to 650 °C in r²SCAN+rVV10; 325 to 650 °C in optB88-vdW; 75 °C in RPBE. That rate is an upper bound, and the pressure can be several powers of ten off, so any etching, onset or end of growth there is unsure. Only thresholds tell the two apart, so it may still rise in step with the dose. Up to 400 °C the film is etched as IrO3 in only some functionals (50 to 400 °C in RPBE), so that may be their error. At 50 °C that gas's vapour pressure is about 1e-21 Pa in rev-vdW-DF2, 1e-30 Pa in r²SCAN+rVV10, 1e-22 Pa in optB88-vdW and 1e2 Pa in RPBE.", "rev-vdW-DF2": 573.0}, {"member": "Ir(CH2CHCHCH2)Cp", "note": "None up to 923 K in RPBE. The model keeps such atoms on top, for another dose to remove, so a real film may be less pure, or that solid. In the model all sites are alike, and each fragment and top has the best place that was found, so on this face every site can act as the step's edge, and the terraces have no paths of their own. As the precursor lands, a ligand already lets go of much of its hold on the metal, so its binding includes that, and its first barriers aren't those of the whole molecule. Whether a search finds such a form is partly chance, and can make similar precursors' binding differ by over 2 eV. The precursor's carbon has no sink in the model's main runs, so any that stays shuts the face, and limits the growth by assumption. A lack of deposition by the precursor alone, or a window's upper end, is therefore no sign that it's stable. In the other limit, if its carbon can also become graphite with no barrier, which may be too easy, the precursor alone first goes on depositing at 375 °C in rev-vdW-DF2. Only bare C atoms and chains become graphite, so any other fragments can jam the face, and delay that by over 100 K. IrO2 or IrO3 leaves as fast as its vapour pressure in the model allows at 325 and 400 to 650 °C in rev-vdW-DF2; 500 to 650 °C in r²SCAN+rVV10; 325 to 650 °C in optB88-vdW; 75 °C in RPBE. That rate is an upper bound, and the pressure can be several powers of ten off, so any etching, onset or end of growth there is unsure. At 200 °C in optB88-vdW the cycles don't settle, but swing, and their mean is given. Such swings need the model's uniform layer, and may not be real. Up to 400 °C the film is etched as IrO3 in only some functionals (400 °C in rev-vdW-DF2; 50 to 400 °C in RPBE), so that may be their error. At 50 °C that gas's vapour pressure is about 1e-21 Pa in rev-vdW-DF2, 1e-30 Pa in r²SCAN+rVV10, 1e-22 Pa in optB88-vdW and 1e2 Pa in RPBE.", "rev-vdW-DF2": 498.0, "r²SCAN+rVV10": 548.0}, {"member": "Ir(EtCp)(chd)", "note": "Perhaps lower in RPBE. How much of it would form wasn't calculated. The model keeps such atoms on top, for another dose to remove, so a real film may be less pure, or that solid. At 575 °C in r²SCAN+rVV10; 150 °C in optB88-vdW the deposit rises in step with the precursor's dose, though the precursor alone deposits almost nothing. That run has only the shared steps, and may crowd the precursor's own O, N or Si differently, so either result may be false. In the model all sites are alike, and each fragment and top has the best place that was found, so on this face every site can act as the step's edge, and the terraces have no paths of their own. As the precursor lands, a ligand already lets go of much of its hold on the metal, so its binding includes that, and its first barriers aren't those of the whole molecule. Whether a search finds such a form is partly chance, and can make similar precursors' binding differ by over 2 eV. The precursor's carbon has no sink in the model's main runs, so any that stays shuts the face, and limits the growth by assumption. A lack of deposition by the precursor alone, or a window's upper end, is therefore no sign that it's stable. In the other limit, if its carbon can also become graphite with no barrier, which may be too easy, the precursor alone first goes on depositing at 50 °C in rev-vdW-DF2. Only bare C atoms and chains become graphite, so any other fragments can jam the face, and delay that by over 100 K. IrO2 or IrO3 leaves as fast as its vapour pressure in the model allows at 325 and 400 to 650 °C in rev-vdW-DF2; 500 to 650 °C in r²SCAN+rVV10; 325 to 650 °C in optB88-vdW; 75 °C in RPBE. That rate is an upper bound, and the pressure can be several powers of ten off, so any etching, onset or end of growth there is unsure. Only thresholds tell the two apart, so it may still rise in step with the dose. Up to 400 °C the film is etched as IrO3 in only some functionals (400 °C in rev-vdW-DF2; 75 to 400 °C in RPBE), so that may be their error. At 75 °C that gas's vapour pressure is about 1e-19 Pa in rev-vdW-DF2, 1e-27 Pa in r²SCAN+rVV10, 1e-20 Pa in optB88-vdW and 1e2 Pa in RPBE.", "rev-vdW-DF2": 448.0, "r²SCAN+rVV10": 648.0, "RPBE": 323.0}, {"member": "Ir(EtCp)(cod)", "note": "None up to 923 K in RPBE. With shared crowding, none. The model keeps such atoms on top, for another dose to remove, so a real film may be less pure, or that solid. In the model all sites are alike, and each fragment and top has the best place that was found, so on this face every site can act as the step's edge, and the terraces have no paths of their own. As the precursor lands, a ligand already lets go of much of its hold on the metal, so its binding includes that, and its first barriers aren't those of the whole molecule. Whether a search finds such a form is partly chance, and can make similar precursors' binding differ by over 2 eV. The precursor's carbon has no sink in the model's main runs, so any that stays shuts the face, and limits the growth by assumption. A lack of deposition by the precursor alone, or a window's upper end, is therefore no sign that it's stable. In the other limit, if its carbon can also become graphite with no barrier, which may be too easy, the precursor alone first goes on depositing at 375 °C in rev-vdW-DF2. Only bare C atoms and chains become graphite, so any other fragments can jam the face, and delay that by over 100 K. IrO2 or IrO3 leaves as fast as its vapour pressure in the model allows at 325 and 400 to 650 °C in rev-vdW-DF2; 500 to 650 °C in r²SCAN+rVV10; 325 to 650 °C in optB88-vdW; 75 °C in RPBE. That rate is an upper bound, and the pressure can be several powers of ten off, so any etching, onset or end of growth there is unsure. Such swings need the model's uniform layer, and may not be real. Up to 400 °C the film is etched as IrO3 in only some functionals (400 °C in rev-vdW-DF2; 400 °C in optB88-vdW; 50 to 400 °C in RPBE), so that may be their error. At 50 °C that gas's vapour pressure is about 1e-21 Pa in rev-vdW-DF2, 1e-30 Pa in r²SCAN+rVV10, 1e-22 Pa in optB88-vdW and 1e2 Pa in RPBE.", "rev-vdW-DF2": 598.0}, {"member": "Ir(MeCp)(chd)", "note": "None up to 923 K in optB88-vdW and RPBE. Perhaps lower in r²SCAN+rVV10. How much of it would form wasn't calculated. At 375 °C rev-vdW-DF2 favours solid C after Ir(MeCp)(chd), by 0.79 eV an atom; and C after O3, by 1.44 eV an atom. The model keeps such atoms on top, for another dose to remove, so a real film may be less pure, or that solid. At 575 °C in r²SCAN+rVV10 the deposit rises in step with the precursor's dose, though the precursor alone deposits almost nothing. That run has only the shared steps, and may crowd the precursor's own O, N or Si differently, so either result may be false. In the model all sites are alike, and each fragment and top has the best place that was found, so on this face every site can act as the step's edge, and the terraces have no paths of their own. As the precursor lands, a ligand already lets go of much of its hold on the metal, so its binding includes that, and its first barriers aren't those of the whole molecule. Whether a search finds such a form is partly chance, and can make similar precursors' binding differ by over 2 eV. The precursor's carbon has no sink in the model's main runs, so any that stays shuts the face, and limits the growth by assumption. A lack of deposition by the precursor alone, or a window's upper end, is therefore no sign that it's stable. In the other limit, if its carbon can also become graphite with no barrier, which may be too easy, the precursor alone first goes on depositing at 75 °C in rev-vdW-DF2. Only bare C atoms and chains become graphite, so any other fragments can jam the face, and delay that by over 100 K. IrO2 or IrO3 leaves as fast as its vapour pressure in the model allows at 325 and 400 to 650 °C in rev-vdW-DF2; 500 to 650 °C in r²SCAN+rVV10; 325 to 650 °C in optB88-vdW; 75 °C in RPBE. That rate is an upper bound, and the pressure can be several powers of ten off, so any etching, onset or end of growth there is unsure. Growth counts as self-limited at 200 to 375 °C in rev-vdW-DF2, though it's unlimited at a lower temperature. Only thresholds tell the two apart, so it may still rise in step with the dose. Growth counts as self-limited at 525 to 550 °C in r²SCAN+rVV10, but may not be saturated, since at up to 100 K less the deposit rises steeply with a longer dose. Up to 400 °C the film is etched as IrO3 in only some functionals (50 to 400 °C in RPBE), so that may be their error. At 50 °C that gas's vapour pressure is about 1e-21 Pa in rev-vdW-DF2, 1e-30 Pa in r²SCAN+rVV10, 1e-22 Pa in optB88-vdW and 1e2 Pa in RPBE.", "r²SCAN+rVV10": 323.0}, {"member": "Ir(MeCp)(cod)", "note": "None up to 923 K in RPBE. With shared crowding, 748 K. The model keeps such atoms on top, for another dose to remove, so a real film may be less pure, or that solid. In the model all sites are alike, and each fragment and top has the best place that was found, so on this face every site can act as the step's edge, and the terraces have no paths of their own. As the precursor lands, a ligand already lets go of much of its hold on the metal, so its binding includes that, and its first barriers aren't those of the whole molecule. Whether a search finds such a form is partly chance, and can make similar precursors' binding differ by over 2 eV. The precursor's carbon has no sink in the model's main runs, so any that stays shuts the face, and limits the growth by assumption. A lack of deposition by the precursor alone, or a window's upper end, is therefore no sign that it's stable. In the other limit, if its carbon can also become graphite with no barrier, which may be too easy, the precursor alone first goes on depositing at 375 °C in rev-vdW-DF2. Only bare C atoms and chains become graphite, so any other fragments can jam the face, and delay that by over 100 K. IrO2 or IrO3 leaves as fast as its vapour pressure in the model allows at 325 and 400 to 650 °C in rev-vdW-DF2; 500 to 650 °C in r²SCAN+rVV10; 325 to 650 °C in optB88-vdW; 75 °C in RPBE. That rate is an upper bound, and the pressure can be several powers of ten off, so any etching, onset or end of growth there is unsure. Such swings need the model's uniform layer, and may not be real. Up to 400 °C the film is etched as IrO3 in only some functionals (400 °C in rev-vdW-DF2; 400 °C in optB88-vdW; 50 to 400 °C in RPBE), so that may be their error. At 50 °C that gas's vapour pressure is about 1e-21 Pa in rev-vdW-DF2, 1e-30 Pa in r²SCAN+rVV10, 1e-22 Pa in optB88-vdW and 1e2 Pa in RPBE.", "rev-vdW-DF2": 448.0, "r²SCAN+rVV10": 473.0}, {"member": "Ir(acac)(CO)2", "note": "None up to 923 K in RPBE. The model keeps such atoms on top, for another dose to remove, so a real film may be less pure, or that solid. In the model all sites are alike, and each fragment and top has the best place that was found, so on this face every site can act as the step's edge, and the terraces have no paths of their own. As the precursor lands, a ligand already lets go of much of its hold on the metal, so its binding includes that, and its first barriers aren't those of the whole molecule. Whether a search finds such a form is partly chance, and can make similar precursors' binding differ by over 2 eV. The precursor's carbon has no sink in the model's main runs, so any that stays shuts the face, and limits the growth by assumption. A lack of deposition by the precursor alone, or a window's upper end, is therefore no sign that it's stable. In the other limit, if its carbon can also become graphite with no barrier, which may be too easy, the precursor alone first goes on depositing at 200 °C in rev-vdW-DF2. Only bare C atoms and chains become graphite, so any other fragments can jam the face, and delay that by over 100 K. IrO2 or IrO3 leaves as fast as its vapour pressure in the model allows at 325 and 400 to 650 °C in rev-vdW-DF2; 500 to 650 °C in r²SCAN+rVV10; 325 to 650 °C in optB88-vdW; 75 °C in RPBE. That rate is an upper bound, and the pressure can be several powers of ten off, so any etching, onset or end of growth there is unsure. Up to 400 °C the film is etched as IrO3 in only some functionals (400 °C in rev-vdW-DF2; 50 to 400 °C in RPBE), so that may be their error. At 50 °C that gas's vapour pressure is about 1e-21 Pa in rev-vdW-DF2, 1e-30 Pa in r²SCAN+rVV10, 1e-22 Pa in optB88-vdW and 1e2 Pa in RPBE.", "rev-vdW-DF2": 423.0, "r²SCAN+rVV10": 423.0}, {"member": "Ir(acac)3", "note": "None up to 923 K in RPBE. The model keeps such atoms on top, for another dose to remove, so a real film may be less pure, or that solid. In the model all sites are alike, and each fragment and top has the best place that was found, so on this face every site can act as the step's edge, and the terraces have no paths of their own. The precursor's carbon has no sink in the model's main runs, so any that stays shuts the face, and limits the growth by assumption. A lack of deposition by the precursor alone, or a window's upper end, is therefore no sign that it's stable. Only bare C atoms and chains become graphite, so any other fragments can jam the face, and delay that by over 100 K. IrO2 or IrO3 leaves as fast as its vapour pressure in the model allows at 325 and 400 to 650 °C in rev-vdW-DF2; 500 to 650 °C in r²SCAN+rVV10; 325 to 650 °C in optB88-vdW; 75 °C in RPBE. That rate is an upper bound, and the pressure can be several powers of ten off, so any etching, onset or end of growth there is unsure. Up to 400 °C the film is etched as IrO3 in only some functionals (400 °C in rev-vdW-DF2; 400 °C in optB88-vdW; 50 to 400 °C in RPBE), so that may be their error. At 50 °C that gas's vapour pressure is about 1e-21 Pa in rev-vdW-DF2, 1e-30 Pa in r²SCAN+rVV10, 1e-22 Pa in optB88-vdW and 1e2 Pa in RPBE.", "rev-vdW-DF2": 448.0, "r²SCAN+rVV10": 448.0}, {"member": "Ir(cod)Cp", "note": "None up to 923 K in RPBE. The model keeps such atoms on top, for another dose to remove, so a real film may be less pure, or that solid. In the model all sites are alike, and each fragment and top has the best place that was found, so on this face every site can act as the step's edge, and the terraces have no paths of their own. As the precursor lands, a ligand already lets go of much of its hold on the metal, so its binding includes that, and its first barriers aren't those of the whole molecule. Whether a search finds such a form is partly chance, and can make similar precursors' binding differ by over 2 eV. The precursor's carbon has no sink in the model's main runs, so any that stays shuts the face, and limits the growth by assumption. A lack of deposition by the precursor alone, or a window's upper end, is therefore no sign that it's stable. In the other limit, if its carbon can also become graphite with no barrier, which may be too easy, the precursor alone first goes on depositing at 400 °C in rev-vdW-DF2. Only bare C atoms and chains become graphite, so any other fragments can jam the face, and delay that by over 100 K. IrO2 or IrO3 leaves as fast as its vapour pressure in the model allows at 325 and 400 to 650 °C in rev-vdW-DF2; 500 to 650 °C in r²SCAN+rVV10; 325 to 650 °C in optB88-vdW; 75 °C in RPBE. That rate is an upper bound, and the pressure can be several powers of ten off, so any etching, onset or end of growth there is unsure. Such swings need the model's uniform layer, and may not be real. Up to 400 °C the film is etched as IrO3 in only some functionals (400 °C in rev-vdW-DF2; 400 °C in optB88-vdW; 50 to 400 °C in RPBE), so that may be their error. At 50 °C that gas's vapour pressure is about 1e-21 Pa in rev-vdW-DF2, 1e-30 Pa in r²SCAN+rVV10, 1e-22 Pa in optB88-vdW and 1e2 Pa in RPBE.", "rev-vdW-DF2": 398.0, "r²SCAN+rVV10": 473.0}, {"member": "Ir(hfac)(CO)2", "note": "None up to 923 K in RPBE. With shared crowding, 548 K. The model keeps such atoms on top, for another dose to remove, so a real film may be less pure, or that solid. In the model all sites are alike, and each fragment and top has the best place that was found, so on this face every site can act as the step's edge, and the terraces have no paths of their own. As the precursor lands, a ligand already lets go of much of its hold on the metal, so its binding includes that, and its first barriers aren't those of the whole molecule. Whether a search finds such a form is partly chance, and can make similar precursors' binding differ by over 2 eV. The precursor's carbon has no sink in the model's main runs, so any that stays shuts the face, and limits the growth by assumption. A lack of deposition by the precursor alone, or a window's upper end, is therefore no sign that it's stable. In the other limit, if its carbon can also become graphite with no barrier, which may be too easy, the precursor alone still stops up to 650 °C in rev-vdW-DF2. Other residues, or fragments that don't reach bare C, can still shut the face, so that is no sign of stability either. IrO2 or IrO3 leaves as fast as its vapour pressure in the model allows at 325 and 400 to 650 °C in rev-vdW-DF2; 500 to 650 °C in r²SCAN+rVV10; 325 to 650 °C in optB88-vdW; 75 °C in RPBE. That rate is an upper bound, and the pressure can be several powers of ten off, so any etching, onset or end of growth there is unsure. At 200 °C in rev-vdW-DF2; 200 °C in optB88-vdW the cycles don't settle, but swing, and their mean is given. Such swings need the model's uniform layer, and may not be real. Up to 400 °C the film is etched as IrO3 in only some functionals (400 °C in rev-vdW-DF2; 50 to 400 °C in RPBE), so that may be their error. At 50 °C that gas's vapour pressure is about 1e-21 Pa in rev-vdW-DF2, 1e-30 Pa in r²SCAN+rVV10, 1e-22 Pa in optB88-vdW and 1e2 Pa in RPBE.", "rev-vdW-DF2": 398.0, "r²SCAN+rVV10": 398.0}, {"member": "IrCp(CO)2", "note": "None up to 923 K in RPBE. Perhaps lower in rev-vdW-DF2, r²SCAN+rVV10 and optB88-vdW. The model keeps such atoms on top, for another dose to remove, so a real film may be less pure, or that solid. In the model all sites are alike, and each fragment and top has the best place that was found, so on this face every site can act as the step's edge, and the terraces have no paths of their own. As the precursor lands, a ligand already lets go of much of its hold on the metal, so its binding includes that, and its first barriers aren't those of the whole molecule. Whether a search finds such a form is partly chance, and can make similar precursors' binding differ by over 2 eV. The precursor's carbon has no sink in the model's main runs, so any that stays shuts the face, and limits the growth by assumption. A lack of deposition by the precursor alone, or a window's upper end, is therefore no sign that it's stable. In the other limit, if its carbon can also become graphite with no barrier, which may be too easy, the precursor alone first goes on depositing at 425 °C in rev-vdW-DF2. Only bare C atoms and chains become graphite, so any other fragments can jam the face, and delay that by over 100 K. IrO2 or IrO3 leaves as fast as its vapour pressure in the model allows at 325 and 400 to 650 °C in rev-vdW-DF2; 500 to 650 °C in r²SCAN+rVV10; 325 to 650 °C in optB88-vdW; 75 °C in RPBE. That rate is an upper bound, and the pressure can be several powers of ten off, so any etching, onset or end of growth there is unsure. Up to 400 °C the film is etched as IrO3 in only some functionals (50 to 400 °C in RPBE), so that may be their error. At 50 °C that gas's vapour pressure is about 1e-21 Pa in rev-vdW-DF2, 1e-30 Pa in r²SCAN+rVV10, 1e-22 Pa in optB88-vdW and 1e2 Pa in RPBE.", "rev-vdW-DF2": 323.0, "r²SCAN+rVV10": 323.0}]}, {"quantity": "the lowest temperature at which the precursor by itself goes on depositing its metal, or a carbide, nitride, oxide or phosphide of it, in K", "methods_and_checks": ["Our own mean-field simulations of thermal ALD on one face of the film, every 25 °C from 50 to 650 °C, with rate constants from plane-wave DFT: rev-vdW-DF2's structures and vibrations, and each functional's single points. Doses are 10 Pa of the precursor for 2 s and 100 Pa of each co-reactant for 10 s. optB88-vdW is close kin to rev-vdW-DF2, and RPBE has no dispersion, which can give a molecule a false barrier to landing. The model has only the film's own surface and buries free carbon only where a quantity says so, so it can miss the decomposition that ends a real window. It assumes that by-products never return, so that an uphill cycle can run, that a dose of Si or B limits itself, and that just one layer of a compound film can react in a cycle, and mixes freely. It also assumes that H and a co-reactant's own species don't crowd the precursor's, though in DFT's layers they do. Many windows rest on that, so a note gives rev-vdW-DF2's value with shared crowding where it differs. Each cycle has its own list of steps, whose choice can change a carbon-bearing precursor's growth hundreds of times, and decide whether there is any. A full layer can jam, since a step's products need their whole size in it, which can give a false lack of growth. Growth can be very sensitive to those sizes: making one residue 7% smaller cut one cycle's a hundredfold, and giving fragments that differ only in H their own sizes, in place of one, moved some onsets by over 200 K, in several functionals alike. Growth counts as the film's where it's near its composition, the precursor doesn't go on depositing with its residues, and no one foreign solid stays favoured, with over one atom a nm² of its foreign elements on the face, through all the doses (in unlimited growth, the precursor's) of the last cycle, or of most of the last ones where they swing. One usually is after some dose, so a real film may be impure. Growth doesn't count as self-limited where a longer dose of the precursor, or of a co-reactant with Al or Zn, was found to raise the deposit steeply, to several layers. All four functionals put every checked deposition from a halide, a carbonyl or RuO4 too far uphill, by about half of its enthalpy's mean size, so a lack of growth, or etching, may be false even where they agree. This model missed our pass mark against published processes (70% of each outcome right, and temperatures within 50 K, better than guessing their median and 75% in order). So did an earlier version, whose cases guided its changes. It ran at its own doses, on flat faces, and is fitted to no case, but wasn't built blind to any. Growth counted, self-limited or not, at any temperature that the paper tried, unless one foreign solid stayed favoured. The figures are rev-vdW-DF2's. Its new cases are too few for a pass. Of 6 processes that grew the metal, it grew it in 3, but all of those are just old cases with one more dose. In 6 that grew an oxide or a nitride, it grew no metal, but nothing else either. For 7 precursors, its temperatures of decomposition were a mean 219 K from the published ones (42% of the absolute temperature; +162 K with its sign), or 120 K (23%; +40 K) if their carbon can become graphite, against 85 K for guessing their median. Many of the published ones are only upper bounds, and one is disputed. On the old cases, which are no test of the changes, it grew the metal in 19 of the 24 that did (RPBE in 4, and rev-vdW-DF2 in 2 if every adsorbate crowds every other), and wrongly in 3 of the 11 that didn't. It was off by 78 K (16%; +58 K) in 18 lowest reported temperatures of growth, against 47 K for guessing, and by 267 K (50%; +255 K) in 8 of decomposition, or 126 K (24%; +37 K) with graphite, against 86 K. Temperatures outside 50 to 650 °C count as those ends, and without graphite 9 of the 15 precursors didn't decompose below 650 °C. Most of the processes that grew the metal burn the ligands of Ru, Rh or Ir, and none confirms the model's growth from a chloride, or of a silicide or an aluminide. The model also missed our pass mark on published processes for Co, Cu, Ni, Pt, W and four nitrides, with no silicide or aluminide among them. They were listed beforehand, but the model was then changed after runs on closely related cycles, and a few weren't calculated. In rev-vdW-DF2 it grew the metal in 13 of 15 that did (7 if every adsorbate crowds every other, and 4 in RPBE), though two of those were only a Cu precursor's own decomposition. The count stayed at 13 until more of nitrogen's steps were added, which made it 14, but that came after these results had been seen, so the gain is no test. It grew the metal in just 2 of 12 more that had been set aside as poorer tests. It grew a conducting nitride in 2 of 10 that did, and only from 450 °C. Of 28 that gave an oxide, another nitride or nothing, it wrongly grew the conductor in 11 (4 with that crowding), and nothing in 14. With O₂ or O₃ as the only co-reactant, all 12 processes of Co, Cu, Ni and W really gave oxides, but it gave the metal in 7. It was off by a mean 122 K (23% of the absolute temperature; +89 K with its sign) in 11 lowest reported temperatures of growth, most of all on the nitrides, against 79 K for guessing their median. In 11 temperatures of decomposition, many only bounds and none on Cu or Ni, it was off by 264 K (51%; +264 K), or 135 K (26%; +84 K) with graphite, against 66 K. Those figures count as 650 °C the 2 that didn't grow below that, and the 7 that didn't decompose (1 with graphite)."], "members": [{"member": "Ir(C2H4)2(acac)", "note": "No temperature can be given in rev-vdW-DF2, r²SCAN+rVV10, optB88-vdW and RPBE. In the model all sites are alike, and each fragment and top has the best place that was found, so on this face every site can act as the step's edge, and the terraces have no paths of their own. The precursor's carbon has no sink in the model's main runs, so any that stays shuts the face, and limits the growth by assumption. A lack of deposition by the precursor alone, or a window's upper end, is therefore no sign that it's stable. In the other limit, if its carbon can also become graphite with no barrier, which may be too easy, the precursor alone first goes on depositing at 200 °C in rev-vdW-DF2. Only bare C atoms and chains become graphite, so any other fragments can jam the face, and delay that by over 100 K."}, {"member": "Ir(C2H4)2Cp", "note": "No temperature can be given in rev-vdW-DF2, r²SCAN+rVV10, optB88-vdW and RPBE. In the model all sites are alike, and each fragment and top has the best place that was found, so on this face every site can act as the step's edge, and the terraces have no paths of their own. As the precursor lands, a ligand already lets go of much of its hold on the metal, so its binding includes that, and its first barriers aren't those of the whole molecule. Whether a search finds such a form is partly chance, and can make similar precursors' binding differ by over 2 eV. The precursor's carbon has no sink in the model's main runs, so any that stays shuts the face, and limits the growth by assumption. A lack of deposition by the precursor alone, or a window's upper end, is therefore no sign that it's stable. In the other limit, if its carbon can also become graphite with no barrier, which may be too easy, the precursor alone first goes on depositing at 400 °C in rev-vdW-DF2. Only bare C atoms and chains become graphite, so any other fragments can jam the face, and delay that by over 100 K."}, {"member": "Ir(CH2CHCH2)(CO)3", "note": "Perhaps lower in rev-vdW-DF2 and optB88-vdW. In the model all sites are alike, and each fragment and top has the best place that was found, so on this face every site can act as the step's edge, and the terraces have no paths of their own. As the precursor lands, a ligand already lets go of much of its hold on the metal, so its binding includes that, and its first barriers aren't those of the whole molecule. Whether a search finds such a form is partly chance, and can make similar precursors' binding differ by over 2 eV. The precursor's carbon has no sink in the model's main runs, so any that stays shuts the face, and limits the growth by assumption. A lack of deposition by the precursor alone, or a window's upper end, is therefore no sign that it's stable. In the other limit, if its carbon can also become graphite with no barrier, which may be too easy, the precursor alone first goes on depositing at 50 °C in rev-vdW-DF2. Only bare C atoms and chains become graphite, so any other fragments can jam the face, and delay that by over 100 K.", "rev-vdW-DF2": 323.0, "r²SCAN+rVV10": 348.0, "optB88-vdW": 323.0}, {"member": "Ir(CH2CHCH2)3", "note": "Perhaps lower in rev-vdW-DF2, r²SCAN+rVV10 and optB88-vdW. In the model all sites are alike, and each fragment and top has the best place that was found, so on this face every site can act as the step's edge, and the terraces have no paths of their own. As the precursor lands, a ligand already lets go of much of its hold on the metal, so its binding includes that, and its first barriers aren't those of the whole molecule. Whether a search finds such a form is partly chance, and can make similar precursors' binding differ by over 2 eV. The precursor's carbon has no sink in the model's main runs, so any that stays shuts the face, and limits the growth by assumption. A lack of deposition by the precursor alone, or a window's upper end, is therefore no sign that it's stable. In the other limit, if its carbon can also become graphite with no barrier, which may be too easy, the precursor alone first goes on depositing at 50 °C in rev-vdW-DF2. Only bare C atoms and chains become graphite, so any other fragments can jam the face, and delay that by over 100 K.", "rev-vdW-DF2": 323.0, "r²SCAN+rVV10": 323.0, "optB88-vdW": 323.0}, {"member": "Ir(CH2CHCHCH2)Cp", "note": "No temperature can be given in r²SCAN+rVV10 and RPBE. With shared crowding, none. In the model all sites are alike, and each fragment and top has the best place that was found, so on this face every site can act as the step's edge, and the terraces have no paths of their own. As the precursor lands, a ligand already lets go of much of its hold on the metal, so its binding includes that, and its first barriers aren't those of the whole molecule. Whether a search finds such a form is partly chance, and can make similar precursors' binding differ by over 2 eV. The precursor's carbon has no sink in the model's main runs, so any that stays shuts the face, and limits the growth by assumption. A lack of deposition by the precursor alone, or a window's upper end, is therefore no sign that it's stable. In the other limit, if its carbon can also become graphite with no barrier, which may be too easy, the precursor alone first goes on depositing at 375 °C in rev-vdW-DF2. Only bare C atoms and chains become graphite, so any other fragments can jam the face, and delay that by over 100 K.", "rev-vdW-DF2": 898.0, "optB88-vdW": 848.0}, {"member": "Ir(EtCp)(chd)", "note": "No temperature can be given in r²SCAN+rVV10. Perhaps lower in rev-vdW-DF2 and optB88-vdW. At 575 °C in r²SCAN+rVV10; 150 °C in optB88-vdW the deposit rises in step with the precursor's dose, though the precursor alone deposits almost nothing. That run has only the shared steps, and may crowd the precursor's own O, N or Si differently, so either result may be false. In the model all sites are alike, and each fragment and top has the best place that was found, so on this face every site can act as the step's edge, and the terraces have no paths of their own. As the precursor lands, a ligand already lets go of much of its hold on the metal, so its binding includes that, and its first barriers aren't those of the whole molecule. Whether a search finds such a form is partly chance, and can make similar precursors' binding differ by over 2 eV. The precursor's carbon has no sink in the model's main runs, so any that stays shuts the face, and limits the growth by assumption. A lack of deposition by the precursor alone, or a window's upper end, is therefore no sign that it's stable. In the other limit, if its carbon can also become graphite with no barrier, which may be too easy, the precursor alone first goes on depositing at 50 °C in rev-vdW-DF2. Only bare C atoms and chains become graphite, so any other fragments can jam the face, and delay that by over 100 K.", "rev-vdW-DF2": 323.0, "optB88-vdW": 323.0}, {"member": "Ir(EtCp)(cod)", "note": "No temperature can be given in rev-vdW-DF2, r²SCAN+rVV10, optB88-vdW and RPBE. In the model all sites are alike, and each fragment and top has the best place that was found, so on this face every site can act as the step's edge, and the terraces have no paths of their own. As the precursor lands, a ligand already lets go of much of its hold on the metal, so its binding includes that, and its first barriers aren't those of the whole molecule. Whether a search finds such a form is partly chance, and can make similar precursors' binding differ by over 2 eV. The precursor's carbon has no sink in the model's main runs, so any that stays shuts the face, and limits the growth by assumption. A lack of deposition by the precursor alone, or a window's upper end, is therefore no sign that it's stable. In the other limit, if its carbon can also become graphite with no barrier, which may be too easy, the precursor alone first goes on depositing at 375 °C in rev-vdW-DF2. Only bare C atoms and chains become graphite, so any other fragments can jam the face, and delay that by over 100 K."}, {"member": "Ir(MeCp)(chd)", "note": "No temperature can be given in RPBE. At 575 °C in r²SCAN+rVV10 the deposit rises in step with the precursor's dose, though the precursor alone deposits almost nothing. That run has only the shared steps, and may crowd the precursor's own O, N or Si differently, so either result may be false. In the model all sites are alike, and each fragment and top has the best place that was found, so on this face every site can act as the step's edge, and the terraces have no paths of their own. As the precursor lands, a ligand already lets go of much of its hold on the metal, so its binding includes that, and its first barriers aren't those of the whole molecule. Whether a search finds such a form is partly chance, and can make similar precursors' binding differ by over 2 eV. The precursor's carbon has no sink in the model's main runs, so any that stays shuts the face, and limits the growth by assumption. A lack of deposition by the precursor alone, or a window's upper end, is therefore no sign that it's stable. In the other limit, if its carbon can also become graphite with no barrier, which may be too easy, the precursor alone first goes on depositing at 75 °C in rev-vdW-DF2. Only bare C atoms and chains become graphite, so any other fragments can jam the face, and delay that by over 100 K.", "rev-vdW-DF2": 348.0, "r²SCAN+rVV10": 373.0, "optB88-vdW": 348.0}, {"member": "Ir(MeCp)(cod)", "note": "No temperature can be given in rev-vdW-DF2, r²SCAN+rVV10, optB88-vdW and RPBE. In the model all sites are alike, and each fragment and top has the best place that was found, so on this face every site can act as the step's edge, and the terraces have no paths of their own. As the precursor lands, a ligand already lets go of much of its hold on the metal, so its binding includes that, and its first barriers aren't those of the whole molecule. Whether a search finds such a form is partly chance, and can make similar precursors' binding differ by over 2 eV. The precursor's carbon has no sink in the model's main runs, so any that stays shuts the face, and limits the growth by assumption. A lack of deposition by the precursor alone, or a window's upper end, is therefore no sign that it's stable. In the other limit, if its carbon can also become graphite with no barrier, which may be too easy, the precursor alone first goes on depositing at 375 °C in rev-vdW-DF2. Only bare C atoms and chains become graphite, so any other fragments can jam the face, and delay that by over 100 K."}, {"member": "Ir(acac)(CO)2", "note": "No temperature can be given in RPBE. With shared crowding, 648 K. In the model all sites are alike, and each fragment and top has the best place that was found, so on this face every site can act as the step's edge, and the terraces have no paths of their own. As the precursor lands, a ligand already lets go of much of its hold on the metal, so its binding includes that, and its first barriers aren't those of the whole molecule. Whether a search finds such a form is partly chance, and can make similar precursors' binding differ by over 2 eV. The precursor's carbon has no sink in the model's main runs, so any that stays shuts the face, and limits the growth by assumption. A lack of deposition by the precursor alone, or a window's upper end, is therefore no sign that it's stable. In the other limit, if its carbon can also become graphite with no barrier, which may be too easy, the precursor alone first goes on depositing at 200 °C in rev-vdW-DF2. Only bare C atoms and chains become graphite, so any other fragments can jam the face, and delay that by over 100 K.", "rev-vdW-DF2": 898.0, "r²SCAN+rVV10": 823.0, "optB88-vdW": 523.0}, {"member": "Ir(acac)3", "note": "No temperature can be given in rev-vdW-DF2, r²SCAN+rVV10, optB88-vdW and RPBE. In the model all sites are alike, and each fragment and top has the best place that was found, so on this face every site can act as the step's edge, and the terraces have no paths of their own. The precursor's carbon has no sink in the model's main runs, so any that stays shuts the face, and limits the growth by assumption. A lack of deposition by the precursor alone, or a window's upper end, is therefore no sign that it's stable. Only bare C atoms and chains become graphite, so any other fragments can jam the face, and delay that by over 100 K."}, {"member": "Ir(cod)Cp", "note": "No temperature can be given in rev-vdW-DF2, r²SCAN+rVV10, optB88-vdW and RPBE. In the model all sites are alike, and each fragment and top has the best place that was found, so on this face every site can act as the step's edge, and the terraces have no paths of their own. As the precursor lands, a ligand already lets go of much of its hold on the metal, so its binding includes that, and its first barriers aren't those of the whole molecule. Whether a search finds such a form is partly chance, and can make similar precursors' binding differ by over 2 eV. The precursor's carbon has no sink in the model's main runs, so any that stays shuts the face, and limits the growth by assumption. A lack of deposition by the precursor alone, or a window's upper end, is therefore no sign that it's stable. In the other limit, if its carbon can also become graphite with no barrier, which may be too easy, the precursor alone first goes on depositing at 400 °C in rev-vdW-DF2. Only bare C atoms and chains become graphite, so any other fragments can jam the face, and delay that by over 100 K."}, {"member": "Ir(hfac)(CO)2", "note": "No temperature can be given in rev-vdW-DF2, r²SCAN+rVV10, optB88-vdW and RPBE. In the model all sites are alike, and each fragment and top has the best place that was found, so on this face every site can act as the step's edge, and the terraces have no paths of their own. As the precursor lands, a ligand already lets go of much of its hold on the metal, so its binding includes that, and its first barriers aren't those of the whole molecule. Whether a search finds such a form is partly chance, and can make similar precursors' binding differ by over 2 eV. The precursor's carbon has no sink in the model's main runs, so any that stays shuts the face, and limits the growth by assumption. A lack of deposition by the precursor alone, or a window's upper end, is therefore no sign that it's stable. In the other limit, if its carbon can also become graphite with no barrier, which may be too easy, the precursor alone still stops up to 650 °C in rev-vdW-DF2. Other residues, or fragments that don't reach bare C, can still shut the face, so that is no sign of stability either."}, {"member": "IrCp(CO)2", "note": "No temperature can be given in rev-vdW-DF2, r²SCAN+rVV10 and RPBE. In the model all sites are alike, and each fragment and top has the best place that was found, so on this face every site can act as the step's edge, and the terraces have no paths of their own. As the precursor lands, a ligand already lets go of much of its hold on the metal, so its binding includes that, and its first barriers aren't those of the whole molecule. Whether a search finds such a form is partly chance, and can make similar precursors' binding differ by over 2 eV. The precursor's carbon has no sink in the model's main runs, so any that stays shuts the face, and limits the growth by assumption. A lack of deposition by the precursor alone, or a window's upper end, is therefore no sign that it's stable. In the other limit, if its carbon can also become graphite with no barrier, which may be too easy, the precursor alone first goes on depositing at 425 °C in rev-vdW-DF2. Only bare C atoms and chains become graphite, so any other fragments can jam the face, and delay that by over 100 K.", "optB88-vdW": 773.0}]}, {"quantity": "the lowest temperature at which one dose of the precursor by itself leaves a C atom a nm² in broken ligands, in K", "methods_and_checks": ["Our own mean-field simulations of thermal ALD on one face of the film, every 25 °C from 50 to 650 °C, with rate constants from plane-wave DFT: rev-vdW-DF2's structures and vibrations, and each functional's single points. Doses are 10 Pa of the precursor for 2 s and 100 Pa of each co-reactant for 10 s. optB88-vdW is close kin to rev-vdW-DF2, and RPBE has no dispersion, which can give a molecule a false barrier to landing. The model has only the film's own surface and buries free carbon only where a quantity says so, so it can miss the decomposition that ends a real window. It assumes that by-products never return, so that an uphill cycle can run, that a dose of Si or B limits itself, and that just one layer of a compound film can react in a cycle, and mixes freely. It also assumes that H and a co-reactant's own species don't crowd the precursor's, though in DFT's layers they do. Many windows rest on that, so a note gives rev-vdW-DF2's value with shared crowding where it differs. Each cycle has its own list of steps, whose choice can change a carbon-bearing precursor's growth hundreds of times, and decide whether there is any. A full layer can jam, since a step's products need their whole size in it, which can give a false lack of growth. Growth can be very sensitive to those sizes: making one residue 7% smaller cut one cycle's a hundredfold, and giving fragments that differ only in H their own sizes, in place of one, moved some onsets by over 200 K, in several functionals alike. Growth counts as the film's where it's near its composition, the precursor doesn't go on depositing with its residues, and no one foreign solid stays favoured, with over one atom a nm² of its foreign elements on the face, through all the doses (in unlimited growth, the precursor's) of the last cycle, or of most of the last ones where they swing. One usually is after some dose, so a real film may be impure. Growth doesn't count as self-limited where a longer dose of the precursor, or of a co-reactant with Al or Zn, was found to raise the deposit steeply, to several layers. All four functionals put every checked deposition from a halide, a carbonyl or RuO4 too far uphill, by about half of its enthalpy's mean size, so a lack of growth, or etching, may be false even where they agree. This model missed our pass mark against published processes (70% of each outcome right, and temperatures within 50 K, better than guessing their median and 75% in order). So did an earlier version, whose cases guided its changes. It ran at its own doses, on flat faces, and is fitted to no case, but wasn't built blind to any. Growth counted, self-limited or not, at any temperature that the paper tried, unless one foreign solid stayed favoured. The figures are rev-vdW-DF2's. Its new cases are too few for a pass. Of 6 processes that grew the metal, it grew it in 3, but all of those are just old cases with one more dose. In 6 that grew an oxide or a nitride, it grew no metal, but nothing else either. For 7 precursors, its temperatures of decomposition were a mean 219 K from the published ones (42% of the absolute temperature; +162 K with its sign), or 120 K (23%; +40 K) if their carbon can become graphite, against 85 K for guessing their median. Many of the published ones are only upper bounds, and one is disputed. On the old cases, which are no test of the changes, it grew the metal in 19 of the 24 that did (RPBE in 4, and rev-vdW-DF2 in 2 if every adsorbate crowds every other), and wrongly in 3 of the 11 that didn't. It was off by 78 K (16%; +58 K) in 18 lowest reported temperatures of growth, against 47 K for guessing, and by 267 K (50%; +255 K) in 8 of decomposition, or 126 K (24%; +37 K) with graphite, against 86 K. Temperatures outside 50 to 650 °C count as those ends, and without graphite 9 of the 15 precursors didn't decompose below 650 °C. Most of the processes that grew the metal burn the ligands of Ru, Rh or Ir, and none confirms the model's growth from a chloride, or of a silicide or an aluminide. The model also missed our pass mark on published processes for Co, Cu, Ni, Pt, W and four nitrides, with no silicide or aluminide among them. They were listed beforehand, but the model was then changed after runs on closely related cycles, and a few weren't calculated. In rev-vdW-DF2 it grew the metal in 13 of 15 that did (7 if every adsorbate crowds every other, and 4 in RPBE), though two of those were only a Cu precursor's own decomposition. The count stayed at 13 until more of nitrogen's steps were added, which made it 14, but that came after these results had been seen, so the gain is no test. It grew the metal in just 2 of 12 more that had been set aside as poorer tests. It grew a conducting nitride in 2 of 10 that did, and only from 450 °C. Of 28 that gave an oxide, another nitride or nothing, it wrongly grew the conductor in 11 (4 with that crowding), and nothing in 14. With O₂ or O₃ as the only co-reactant, all 12 processes of Co, Cu, Ni and W really gave oxides, but it gave the metal in 7. It was off by a mean 122 K (23% of the absolute temperature; +89 K with its sign) in 11 lowest reported temperatures of growth, most of all on the nitrides, against 79 K for guessing their median. In 11 temperatures of decomposition, many only bounds and none on Cu or Ni, it was off by 264 K (51%; +264 K), or 135 K (26%; +84 K) with graphite, against 66 K. Those figures count as 650 °C the 2 that didn't grow below that, and the 7 that didn't decompose (1 with graphite)."], "members": [{"member": "Ir(C2H4)2(acac)", "note": "Perhaps lower in rev-vdW-DF2, r²SCAN+rVV10, optB88-vdW and RPBE. In the model all sites are alike, and each fragment and top has the best place that was found, so on this face every site can act as the step's edge, and the terraces have no paths of their own. The precursor's carbon has no sink in the model's main runs, so any that stays shuts the face, and limits the growth by assumption. A lack of deposition by the precursor alone, or a window's upper end, is therefore no sign that it's stable. In the other limit, if its carbon can also become graphite with no barrier, which may be too easy, the precursor alone first goes on depositing at 200 °C in rev-vdW-DF2. Only bare C atoms and chains become graphite, so any other fragments can jam the face, and delay that by over 100 K.", "rev-vdW-DF2": 323.0, "r²SCAN+rVV10": 323.0, "optB88-vdW": 323.0, "RPBE": 323.0}, {"member": "Ir(C2H4)2Cp", "note": "Perhaps lower in rev-vdW-DF2, r²SCAN+rVV10, optB88-vdW and RPBE. In the model all sites are alike, and each fragment and top has the best place that was found, so on this face every site can act as the step's edge, and the terraces have no paths of their own. As the precursor lands, a ligand already lets go of much of its hold on the metal, so its binding includes that, and its first barriers aren't those of the whole molecule. Whether a search finds such a form is partly chance, and can make similar precursors' binding differ by over 2 eV. The precursor's carbon has no sink in the model's main runs, so any that stays shuts the face, and limits the growth by assumption. A lack of deposition by the precursor alone, or a window's upper end, is therefore no sign that it's stable. In the other limit, if its carbon can also become graphite with no barrier, which may be too easy, the precursor alone first goes on depositing at 400 °C in rev-vdW-DF2. Only bare C atoms and chains become graphite, so any other fragments can jam the face, and delay that by over 100 K.", "rev-vdW-DF2": 323.0, "r²SCAN+rVV10": 323.0, "optB88-vdW": 323.0, "RPBE": 323.0}, {"member": "Ir(CH2CHCH2)(CO)3", "note": "Perhaps lower in RPBE. In the model all sites are alike, and each fragment and top has the best place that was found, so on this face every site can act as the step's edge, and the terraces have no paths of their own. As the precursor lands, a ligand already lets go of much of its hold on the metal, so its binding includes that, and its first barriers aren't those of the whole molecule. Whether a search finds such a form is partly chance, and can make similar precursors' binding differ by over 2 eV. The precursor's carbon has no sink in the model's main runs, so any that stays shuts the face, and limits the growth by assumption. A lack of deposition by the precursor alone, or a window's upper end, is therefore no sign that it's stable. In the other limit, if its carbon can also become graphite with no barrier, which may be too easy, the precursor alone first goes on depositing at 50 °C in rev-vdW-DF2. Only bare C atoms and chains become graphite, so any other fragments can jam the face, and delay that by over 100 K.", "rev-vdW-DF2": 373.0, "r²SCAN+rVV10": 348.0, "optB88-vdW": 398.0, "RPBE": 323.0}, {"member": "Ir(CH2CHCH2)3", "note": "Perhaps lower in rev-vdW-DF2, r²SCAN+rVV10, optB88-vdW and RPBE. In the model all sites are alike, and each fragment and top has the best place that was found, so on this face every site can act as the step's edge, and the terraces have no paths of their own. As the precursor lands, a ligand already lets go of much of its hold on the metal, so its binding includes that, and its first barriers aren't those of the whole molecule. Whether a search finds such a form is partly chance, and can make similar precursors' binding differ by over 2 eV. The precursor's carbon has no sink in the model's main runs, so any that stays shuts the face, and limits the growth by assumption. A lack of deposition by the precursor alone, or a window's upper end, is therefore no sign that it's stable. In the other limit, if its carbon can also become graphite with no barrier, which may be too easy, the precursor alone first goes on depositing at 50 °C in rev-vdW-DF2. Only bare C atoms and chains become graphite, so any other fragments can jam the face, and delay that by over 100 K.", "rev-vdW-DF2": 323.0, "r²SCAN+rVV10": 323.0, "optB88-vdW": 323.0, "RPBE": 323.0}, {"member": "Ir(CH2CHCHCH2)Cp", "note": "Perhaps lower in rev-vdW-DF2, r²SCAN+rVV10, optB88-vdW and RPBE. In the model all sites are alike, and each fragment and top has the best place that was found, so on this face every site can act as the step's edge, and the terraces have no paths of their own. As the precursor lands, a ligand already lets go of much of its hold on the metal, so its binding includes that, and its first barriers aren't those of the whole molecule. Whether a search finds such a form is partly chance, and can make similar precursors' binding differ by over 2 eV. The precursor's carbon has no sink in the model's main runs, so any that stays shuts the face, and limits the growth by assumption. A lack of deposition by the precursor alone, or a window's upper end, is therefore no sign that it's stable. In the other limit, if its carbon can also become graphite with no barrier, which may be too easy, the precursor alone first goes on depositing at 375 °C in rev-vdW-DF2. Only bare C atoms and chains become graphite, so any other fragments can jam the face, and delay that by over 100 K.", "rev-vdW-DF2": 323.0, "r²SCAN+rVV10": 323.0, "optB88-vdW": 323.0, "RPBE": 323.0}, {"member": "Ir(EtCp)(chd)", "note": "Perhaps lower in rev-vdW-DF2, r²SCAN+rVV10, optB88-vdW and RPBE. At 575 °C in r²SCAN+rVV10; 150 °C in optB88-vdW the deposit rises in step with the precursor's dose, though the precursor alone deposits almost nothing. That run has only the shared steps, and may crowd the precursor's own O, N or Si differently, so either result may be false. In the model all sites are alike, and each fragment and top has the best place that was found, so on this face every site can act as the step's edge, and the terraces have no paths of their own. As the precursor lands, a ligand already lets go of much of its hold on the metal, so its binding includes that, and its first barriers aren't those of the whole molecule. Whether a search finds such a form is partly chance, and can make similar precursors' binding differ by over 2 eV. The precursor's carbon has no sink in the model's main runs, so any that stays shuts the face, and limits the growth by assumption. A lack of deposition by the precursor alone, or a window's upper end, is therefore no sign that it's stable. In the other limit, if its carbon can also become graphite with no barrier, which may be too easy, the precursor alone first goes on depositing at 50 °C in rev-vdW-DF2. Only bare C atoms and chains become graphite, so any other fragments can jam the face, and delay that by over 100 K.", "rev-vdW-DF2": 323.0, "r²SCAN+rVV10": 323.0, "optB88-vdW": 323.0, "RPBE": 323.0}, {"member": "Ir(EtCp)(cod)", "note": "Perhaps lower in rev-vdW-DF2, r²SCAN+rVV10, optB88-vdW and RPBE. In the model all sites are alike, and each fragment and top has the best place that was found, so on this face every site can act as the step's edge, and the terraces have no paths of their own. As the precursor lands, a ligand already lets go of much of its hold on the metal, so its binding includes that, and its first barriers aren't those of the whole molecule. Whether a search finds such a form is partly chance, and can make similar precursors' binding differ by over 2 eV. The precursor's carbon has no sink in the model's main runs, so any that stays shuts the face, and limits the growth by assumption. A lack of deposition by the precursor alone, or a window's upper end, is therefore no sign that it's stable. In the other limit, if its carbon can also become graphite with no barrier, which may be too easy, the precursor alone first goes on depositing at 375 °C in rev-vdW-DF2. Only bare C atoms and chains become graphite, so any other fragments can jam the face, and delay that by over 100 K.", "rev-vdW-DF2": 323.0, "r²SCAN+rVV10": 323.0, "optB88-vdW": 323.0, "RPBE": 323.0}, {"member": "Ir(MeCp)(chd)", "note": "Perhaps lower in rev-vdW-DF2, r²SCAN+rVV10, optB88-vdW and RPBE. At 575 °C in r²SCAN+rVV10 the deposit rises in step with the precursor's dose, though the precursor alone deposits almost nothing. That run has only the shared steps, and may crowd the precursor's own O, N or Si differently, so either result may be false. In the model all sites are alike, and each fragment and top has the best place that was found, so on this face every site can act as the step's edge, and the terraces have no paths of their own. As the precursor lands, a ligand already lets go of much of its hold on the metal, so its binding includes that, and its first barriers aren't those of the whole molecule. Whether a search finds such a form is partly chance, and can make similar precursors' binding differ by over 2 eV. The precursor's carbon has no sink in the model's main runs, so any that stays shuts the face, and limits the growth by assumption. A lack of deposition by the precursor alone, or a window's upper end, is therefore no sign that it's stable. In the other limit, if its carbon can also become graphite with no barrier, which may be too easy, the precursor alone first goes on depositing at 75 °C in rev-vdW-DF2. Only bare C atoms and chains become graphite, so any other fragments can jam the face, and delay that by over 100 K.", "rev-vdW-DF2": 323.0, "r²SCAN+rVV10": 323.0, "optB88-vdW": 323.0, "RPBE": 323.0}, {"member": "Ir(MeCp)(cod)", "note": "Perhaps lower in rev-vdW-DF2, r²SCAN+rVV10, optB88-vdW and RPBE. In the model all sites are alike, and each fragment and top has the best place that was found, so on this face every site can act as the step's edge, and the terraces have no paths of their own. As the precursor lands, a ligand already lets go of much of its hold on the metal, so its binding includes that, and its first barriers aren't those of the whole molecule. Whether a search finds such a form is partly chance, and can make similar precursors' binding differ by over 2 eV. The precursor's carbon has no sink in the model's main runs, so any that stays shuts the face, and limits the growth by assumption. A lack of deposition by the precursor alone, or a window's upper end, is therefore no sign that it's stable. In the other limit, if its carbon can also become graphite with no barrier, which may be too easy, the precursor alone first goes on depositing at 375 °C in rev-vdW-DF2. Only bare C atoms and chains become graphite, so any other fragments can jam the face, and delay that by over 100 K.", "rev-vdW-DF2": 323.0, "r²SCAN+rVV10": 323.0, "optB88-vdW": 323.0, "RPBE": 323.0}, {"member": "Ir(acac)(CO)2", "note": "Perhaps lower in rev-vdW-DF2, r²SCAN+rVV10, optB88-vdW and RPBE. In the model all sites are alike, and each fragment and top has the best place that was found, so on this face every site can act as the step's edge, and the terraces have no paths of their own. As the precursor lands, a ligand already lets go of much of its hold on the metal, so its binding includes that, and its first barriers aren't those of the whole molecule. Whether a search finds such a form is partly chance, and can make similar precursors' binding differ by over 2 eV. The precursor's carbon has no sink in the model's main runs, so any that stays shuts the face, and limits the growth by assumption. A lack of deposition by the precursor alone, or a window's upper end, is therefore no sign that it's stable. In the other limit, if its carbon can also become graphite with no barrier, which may be too easy, the precursor alone first goes on depositing at 200 °C in rev-vdW-DF2. Only bare C atoms and chains become graphite, so any other fragments can jam the face, and delay that by over 100 K.", "rev-vdW-DF2": 323.0, "r²SCAN+rVV10": 323.0, "optB88-vdW": 323.0, "RPBE": 323.0}, {"member": "Ir(acac)3", "note": "None up to 923 K in RPBE. Perhaps lower in rev-vdW-DF2, r²SCAN+rVV10 and optB88-vdW. In the model all sites are alike, and each fragment and top has the best place that was found, so on this face every site can act as the step's edge, and the terraces have no paths of their own. The precursor's carbon has no sink in the model's main runs, so any that stays shuts the face, and limits the growth by assumption. A lack of deposition by the precursor alone, or a window's upper end, is therefore no sign that it's stable. Only bare C atoms and chains become graphite, so any other fragments can jam the face, and delay that by over 100 K.", "rev-vdW-DF2": 323.0, "r²SCAN+rVV10": 323.0, "optB88-vdW": 323.0}, {"member": "Ir(cod)Cp", "note": "Perhaps lower in rev-vdW-DF2, r²SCAN+rVV10, optB88-vdW and RPBE. In the model all sites are alike, and each fragment and top has the best place that was found, so on this face every site can act as the step's edge, and the terraces have no paths of their own. As the precursor lands, a ligand already lets go of much of its hold on the metal, so its binding includes that, and its first barriers aren't those of the whole molecule. Whether a search finds such a form is partly chance, and can make similar precursors' binding differ by over 2 eV. The precursor's carbon has no sink in the model's main runs, so any that stays shuts the face, and limits the growth by assumption. A lack of deposition by the precursor alone, or a window's upper end, is therefore no sign that it's stable. In the other limit, if its carbon can also become graphite with no barrier, which may be too easy, the precursor alone first goes on depositing at 400 °C in rev-vdW-DF2. Only bare C atoms and chains become graphite, so any other fragments can jam the face, and delay that by over 100 K.", "rev-vdW-DF2": 323.0, "r²SCAN+rVV10": 323.0, "optB88-vdW": 323.0, "RPBE": 323.0}, {"member": "Ir(hfac)(CO)2", "note": "Perhaps lower in rev-vdW-DF2, r²SCAN+rVV10, optB88-vdW and RPBE. In the model all sites are alike, and each fragment and top has the best place that was found, so on this face every site can act as the step's edge, and the terraces have no paths of their own. As the precursor lands, a ligand already lets go of much of its hold on the metal, so its binding includes that, and its first barriers aren't those of the whole molecule. Whether a search finds such a form is partly chance, and can make similar precursors' binding differ by over 2 eV. The precursor's carbon has no sink in the model's main runs, so any that stays shuts the face, and limits the growth by assumption. A lack of deposition by the precursor alone, or a window's upper end, is therefore no sign that it's stable. In the other limit, if its carbon can also become graphite with no barrier, which may be too easy, the precursor alone still stops up to 650 °C in rev-vdW-DF2. Other residues, or fragments that don't reach bare C, can still shut the face, so that is no sign of stability either.", "rev-vdW-DF2": 323.0, "r²SCAN+rVV10": 323.0, "optB88-vdW": 323.0, "RPBE": 323.0}, {"member": "IrCp(CO)2", "note": "Perhaps lower in rev-vdW-DF2, r²SCAN+rVV10, optB88-vdW and RPBE. In the model all sites are alike, and each fragment and top has the best place that was found, so on this face every site can act as the step's edge, and the terraces have no paths of their own. As the precursor lands, a ligand already lets go of much of its hold on the metal, so its binding includes that, and its first barriers aren't those of the whole molecule. Whether a search finds such a form is partly chance, and can make similar precursors' binding differ by over 2 eV. The precursor's carbon has no sink in the model's main runs, so any that stays shuts the face, and limits the growth by assumption. A lack of deposition by the precursor alone, or a window's upper end, is therefore no sign that it's stable. In the other limit, if its carbon can also become graphite with no barrier, which may be too easy, the precursor alone first goes on depositing at 425 °C in rev-vdW-DF2. Only bare C atoms and chains become graphite, so any other fragments can jam the face, and delay that by over 100 K.", "rev-vdW-DF2": 323.0, "r²SCAN+rVV10": 323.0, "optB88-vdW": 323.0, "RPBE": 323.0}], "agreement": {"margin": 25.0, "all methods but RPBE": {"on_each_member's_sign": {"agree": 14, "disagree": 0}, "on_each_pair's_order": {"agree": 0, "disagree": 0, "too_close_to_tell": 91}}, "all methods": {"on_each_member's_sign": {"agree": 14, "disagree": 0}, "on_each_pair's_order": {"agree": 0, "disagree": 0, "too_close_to_tell": 91}}, "r²SCAN+rVV10 against rev-vdW-DF2": {"on_each_member's_sign": {"agree": 14, "disagree": 0}, "on_each_pair's_order": {"agree": 0, "disagree": 0, "too_close_to_tell": 91}, "mean_difference": -1.79, "mean_absolute_difference_as_percent_of_the_mean_size": 0.5, "mean_absolute_difference_in_changes_between_members_as_percent_of_their_mean_size": null}, "optB88-vdW against rev-vdW-DF2": {"on_each_member's_sign": {"agree": 14, "disagree": 0}, "on_each_pair's_order": {"agree": 13, "disagree": 0, "too_close_to_tell": 78}, "mean_difference": 1.79, "mean_absolute_difference_as_percent_of_the_mean_size": 0.5, "mean_absolute_difference_in_changes_between_members_as_percent_of_their_mean_size": null}, "RPBE against rev-vdW-DF2": {"on_each_member's_sign": {"agree": 13, "disagree": 0}, "on_each_pair's_order": {"agree": 0, "disagree": 0, "too_close_to_tell": 78}, "mean_difference": -3.85, "mean_absolute_difference_as_percent_of_the_mean_size": 1.2, "mean_absolute_difference_in_changes_between_members_as_percent_of_their_mean_size": null}}}, {"quantity": "the lowest temperature at which the precursor by itself goes on depositing if its carbon can also become graphite with no barrier, in K", "methods_and_checks": ["Our own mean-field simulations of thermal ALD on one face of the film, every 25 °C from 50 to 650 °C, with rate constants from plane-wave DFT: rev-vdW-DF2's structures and vibrations, and each functional's single points. Doses are 10 Pa of the precursor for 2 s and 100 Pa of each co-reactant for 10 s. optB88-vdW is close kin to rev-vdW-DF2, and RPBE has no dispersion, which can give a molecule a false barrier to landing. The model has only the film's own surface and buries free carbon only where a quantity says so, so it can miss the decomposition that ends a real window. It assumes that by-products never return, so that an uphill cycle can run, that a dose of Si or B limits itself, and that just one layer of a compound film can react in a cycle, and mixes freely. It also assumes that H and a co-reactant's own species don't crowd the precursor's, though in DFT's layers they do. Many windows rest on that, so a note gives rev-vdW-DF2's value with shared crowding where it differs. Each cycle has its own list of steps, whose choice can change a carbon-bearing precursor's growth hundreds of times, and decide whether there is any. A full layer can jam, since a step's products need their whole size in it, which can give a false lack of growth. Growth can be very sensitive to those sizes: making one residue 7% smaller cut one cycle's a hundredfold, and giving fragments that differ only in H their own sizes, in place of one, moved some onsets by over 200 K, in several functionals alike. Growth counts as the film's where it's near its composition, the precursor doesn't go on depositing with its residues, and no one foreign solid stays favoured, with over one atom a nm² of its foreign elements on the face, through all the doses (in unlimited growth, the precursor's) of the last cycle, or of most of the last ones where they swing. One usually is after some dose, so a real film may be impure. Growth doesn't count as self-limited where a longer dose of the precursor, or of a co-reactant with Al or Zn, was found to raise the deposit steeply, to several layers. All four functionals put every checked deposition from a halide, a carbonyl or RuO4 too far uphill, by about half of its enthalpy's mean size, so a lack of growth, or etching, may be false even where they agree. This model missed our pass mark against published processes (70% of each outcome right, and temperatures within 50 K, better than guessing their median and 75% in order). So did an earlier version, whose cases guided its changes. It ran at its own doses, on flat faces, and is fitted to no case, but wasn't built blind to any. Growth counted, self-limited or not, at any temperature that the paper tried, unless one foreign solid stayed favoured. The figures are rev-vdW-DF2's. Its new cases are too few for a pass. Of 6 processes that grew the metal, it grew it in 3, but all of those are just old cases with one more dose. In 6 that grew an oxide or a nitride, it grew no metal, but nothing else either. For 7 precursors, its temperatures of decomposition were a mean 219 K from the published ones (42% of the absolute temperature; +162 K with its sign), or 120 K (23%; +40 K) if their carbon can become graphite, against 85 K for guessing their median. Many of the published ones are only upper bounds, and one is disputed. On the old cases, which are no test of the changes, it grew the metal in 19 of the 24 that did (RPBE in 4, and rev-vdW-DF2 in 2 if every adsorbate crowds every other), and wrongly in 3 of the 11 that didn't. It was off by 78 K (16%; +58 K) in 18 lowest reported temperatures of growth, against 47 K for guessing, and by 267 K (50%; +255 K) in 8 of decomposition, or 126 K (24%; +37 K) with graphite, against 86 K. Temperatures outside 50 to 650 °C count as those ends, and without graphite 9 of the 15 precursors didn't decompose below 650 °C. Most of the processes that grew the metal burn the ligands of Ru, Rh or Ir, and none confirms the model's growth from a chloride, or of a silicide or an aluminide. The model also missed our pass mark on published processes for Co, Cu, Ni, Pt, W and four nitrides, with no silicide or aluminide among them. They were listed beforehand, but the model was then changed after runs on closely related cycles, and a few weren't calculated. In rev-vdW-DF2 it grew the metal in 13 of 15 that did (7 if every adsorbate crowds every other, and 4 in RPBE), though two of those were only a Cu precursor's own decomposition. The count stayed at 13 until more of nitrogen's steps were added, which made it 14, but that came after these results had been seen, so the gain is no test. It grew the metal in just 2 of 12 more that had been set aside as poorer tests. It grew a conducting nitride in 2 of 10 that did, and only from 450 °C. Of 28 that gave an oxide, another nitride or nothing, it wrongly grew the conductor in 11 (4 with that crowding), and nothing in 14. With O₂ or O₃ as the only co-reactant, all 12 processes of Co, Cu, Ni and W really gave oxides, but it gave the metal in 7. It was off by a mean 122 K (23% of the absolute temperature; +89 K with its sign) in 11 lowest reported temperatures of growth, most of all on the nitrides, against 79 K for guessing their median. In 11 temperatures of decomposition, many only bounds and none on Cu or Ni, it was off by 264 K (51%; +264 K), or 135 K (26%; +84 K) with graphite, against 66 K. Those figures count as 650 °C the 2 that didn't grow below that, and the 7 that didn't decompose (1 with graphite)."], "members": [{"member": "Ir(C2H4)2(acac)", "note": "In the model all sites are alike, and each fragment and top has the best place that was found, so on this face every site can act as the step's edge, and the terraces have no paths of their own. The precursor's carbon has no sink in the model's main runs, so any that stays shuts the face, and limits the growth by assumption. A lack of deposition by the precursor alone, or a window's upper end, is therefore no sign that it's stable. In the other limit, if its carbon can also become graphite with no barrier, which may be too easy, the precursor alone first goes on depositing at 200 °C in rev-vdW-DF2. Only bare C atoms and chains become graphite, so any other fragments can jam the face, and delay that by over 100 K.", "rev-vdW-DF2": 473.0, "r²SCAN+rVV10": 498.0, "optB88-vdW": 498.0, "RPBE": 573.0}, {"member": "Ir(C2H4)2Cp", "note": "Perhaps lower in r²SCAN+rVV10. In the model all sites are alike, and each fragment and top has the best place that was found, so on this face every site can act as the step's edge, and the terraces have no paths of their own. As the precursor lands, a ligand already lets go of much of its hold on the metal, so its binding includes that, and its first barriers aren't those of the whole molecule. Whether a search finds such a form is partly chance, and can make similar precursors' binding differ by over 2 eV. The precursor's carbon has no sink in the model's main runs, so any that stays shuts the face, and limits the growth by assumption. A lack of deposition by the precursor alone, or a window's upper end, is therefore no sign that it's stable. In the other limit, if its carbon can also become graphite with no barrier, which may be too easy, the precursor alone first goes on depositing at 400 °C in rev-vdW-DF2. Only bare C atoms and chains become graphite, so any other fragments can jam the face, and delay that by over 100 K.", "rev-vdW-DF2": 673.0, "r²SCAN+rVV10": 323.0, "optB88-vdW": 673.0}, {"member": "Ir(CH2CHCH2)(CO)3", "note": "Perhaps lower in rev-vdW-DF2 and optB88-vdW. In the model all sites are alike, and each fragment and top has the best place that was found, so on this face every site can act as the step's edge, and the terraces have no paths of their own. As the precursor lands, a ligand already lets go of much of its hold on the metal, so its binding includes that, and its first barriers aren't those of the whole molecule. Whether a search finds such a form is partly chance, and can make similar precursors' binding differ by over 2 eV. The precursor's carbon has no sink in the model's main runs, so any that stays shuts the face, and limits the growth by assumption. A lack of deposition by the precursor alone, or a window's upper end, is therefore no sign that it's stable. In the other limit, if its carbon can also become graphite with no barrier, which may be too easy, the precursor alone first goes on depositing at 50 °C in rev-vdW-DF2. Only bare C atoms and chains become graphite, so any other fragments can jam the face, and delay that by over 100 K.", "rev-vdW-DF2": 323.0, "r²SCAN+rVV10": 348.0, "optB88-vdW": 323.0, "RPBE": 498.0}, {"member": "Ir(CH2CHCH2)3", "note": "Perhaps lower in rev-vdW-DF2, r²SCAN+rVV10 and optB88-vdW. In the model all sites are alike, and each fragment and top has the best place that was found, so on this face every site can act as the step's edge, and the terraces have no paths of their own. As the precursor lands, a ligand already lets go of much of its hold on the metal, so its binding includes that, and its first barriers aren't those of the whole molecule. Whether a search finds such a form is partly chance, and can make similar precursors' binding differ by over 2 eV. The precursor's carbon has no sink in the model's main runs, so any that stays shuts the face, and limits the growth by assumption. A lack of deposition by the precursor alone, or a window's upper end, is therefore no sign that it's stable. In the other limit, if its carbon can also become graphite with no barrier, which may be too easy, the precursor alone first goes on depositing at 50 °C in rev-vdW-DF2. Only bare C atoms and chains become graphite, so any other fragments can jam the face, and delay that by over 100 K.", "rev-vdW-DF2": 323.0, "r²SCAN+rVV10": 323.0, "optB88-vdW": 323.0, "RPBE": 523.0}, {"member": "Ir(CH2CHCHCH2)Cp", "note": "In the model all sites are alike, and each fragment and top has the best place that was found, so on this face every site can act as the step's edge, and the terraces have no paths of their own. As the precursor lands, a ligand already lets go of much of its hold on the metal, so its binding includes that, and its first barriers aren't those of the whole molecule. Whether a search finds such a form is partly chance, and can make similar precursors' binding differ by over 2 eV. The precursor's carbon has no sink in the model's main runs, so any that stays shuts the face, and limits the growth by assumption. A lack of deposition by the precursor alone, or a window's upper end, is therefore no sign that it's stable. In the other limit, if its carbon can also become graphite with no barrier, which may be too easy, the precursor alone first goes on depositing at 375 °C in rev-vdW-DF2. Only bare C atoms and chains become graphite, so any other fragments can jam the face, and delay that by over 100 K.", "rev-vdW-DF2": 648.0, "r²SCAN+rVV10": 673.0, "RPBE": 548.0}, {"member": "Ir(EtCp)(chd)", "note": "Perhaps lower in rev-vdW-DF2 and optB88-vdW. At 575 °C in r²SCAN+rVV10; 150 °C in optB88-vdW the deposit rises in step with the precursor's dose, though the precursor alone deposits almost nothing. That run has only the shared steps, and may crowd the precursor's own O, N or Si differently, so either result may be false. In the model all sites are alike, and each fragment and top has the best place that was found, so on this face every site can act as the step's edge, and the terraces have no paths of their own. As the precursor lands, a ligand already lets go of much of its hold on the metal, so its binding includes that, and its first barriers aren't those of the whole molecule. Whether a search finds such a form is partly chance, and can make similar precursors' binding differ by over 2 eV. The precursor's carbon has no sink in the model's main runs, so any that stays shuts the face, and limits the growth by assumption. A lack of deposition by the precursor alone, or a window's upper end, is therefore no sign that it's stable. In the other limit, if its carbon can also become graphite with no barrier, which may be too easy, the precursor alone first goes on depositing at 50 °C in rev-vdW-DF2. Only bare C atoms and chains become graphite, so any other fragments can jam the face, and delay that by over 100 K.", "rev-vdW-DF2": 323.0, "r²SCAN+rVV10": 748.0, "optB88-vdW": 323.0, "RPBE": 398.0}, {"member": "Ir(EtCp)(cod)", "note": "In the model all sites are alike, and each fragment and top has the best place that was found, so on this face every site can act as the step's edge, and the terraces have no paths of their own. As the precursor lands, a ligand already lets go of much of its hold on the metal, so its binding includes that, and its first barriers aren't those of the whole molecule. Whether a search finds such a form is partly chance, and can make similar precursors' binding differ by over 2 eV. The precursor's carbon has no sink in the model's main runs, so any that stays shuts the face, and limits the growth by assumption. A lack of deposition by the precursor alone, or a window's upper end, is therefore no sign that it's stable. In the other limit, if its carbon can also become graphite with no barrier, which may be too easy, the precursor alone first goes on depositing at 375 °C in rev-vdW-DF2. Only bare C atoms and chains become graphite, so any other fragments can jam the face, and delay that by over 100 K.", "rev-vdW-DF2": 648.0, "r²SCAN+rVV10": 673.0, "optB88-vdW": 673.0, "RPBE": 673.0}, {"member": "Ir(MeCp)(chd)", "note": "At 575 °C in r²SCAN+rVV10 the deposit rises in step with the precursor's dose, though the precursor alone deposits almost nothing. That run has only the shared steps, and may crowd the precursor's own O, N or Si differently, so either result may be false. In the model all sites are alike, and each fragment and top has the best place that was found, so on this face every site can act as the step's edge, and the terraces have no paths of their own. As the precursor lands, a ligand already lets go of much of its hold on the metal, so its binding includes that, and its first barriers aren't those of the whole molecule. Whether a search finds such a form is partly chance, and can make similar precursors' binding differ by over 2 eV. The precursor's carbon has no sink in the model's main runs, so any that stays shuts the face, and limits the growth by assumption. A lack of deposition by the precursor alone, or a window's upper end, is therefore no sign that it's stable. In the other limit, if its carbon can also become graphite with no barrier, which may be too easy, the precursor alone first goes on depositing at 75 °C in rev-vdW-DF2. Only bare C atoms and chains become graphite, so any other fragments can jam the face, and delay that by over 100 K.", "rev-vdW-DF2": 348.0, "r²SCAN+rVV10": 373.0, "optB88-vdW": 348.0, "RPBE": 498.0}, {"member": "Ir(MeCp)(cod)", "note": "In the model all sites are alike, and each fragment and top has the best place that was found, so on this face every site can act as the step's edge, and the terraces have no paths of their own. As the precursor lands, a ligand already lets go of much of its hold on the metal, so its binding includes that, and its first barriers aren't those of the whole molecule. Whether a search finds such a form is partly chance, and can make similar precursors' binding differ by over 2 eV. The precursor's carbon has no sink in the model's main runs, so any that stays shuts the face, and limits the growth by assumption. A lack of deposition by the precursor alone, or a window's upper end, is therefore no sign that it's stable. In the other limit, if its carbon can also become graphite with no barrier, which may be too easy, the precursor alone first goes on depositing at 375 °C in rev-vdW-DF2. Only bare C atoms and chains become graphite, so any other fragments can jam the face, and delay that by over 100 K.", "rev-vdW-DF2": 648.0, "r²SCAN+rVV10": 673.0, "optB88-vdW": 648.0, "RPBE": 548.0}, {"member": "Ir(acac)(CO)2", "note": "In the model all sites are alike, and each fragment and top has the best place that was found, so on this face every site can act as the step's edge, and the terraces have no paths of their own. As the precursor lands, a ligand already lets go of much of its hold on the metal, so its binding includes that, and its first barriers aren't those of the whole molecule. Whether a search finds such a form is partly chance, and can make similar precursors' binding differ by over 2 eV. The precursor's carbon has no sink in the model's main runs, so any that stays shuts the face, and limits the growth by assumption. A lack of deposition by the precursor alone, or a window's upper end, is therefore no sign that it's stable. In the other limit, if its carbon can also become graphite with no barrier, which may be too easy, the precursor alone first goes on depositing at 200 °C in rev-vdW-DF2. Only bare C atoms and chains become graphite, so any other fragments can jam the face, and delay that by over 100 K.", "rev-vdW-DF2": 473.0, "r²SCAN+rVV10": 498.0, "optB88-vdW": 498.0, "RPBE": 448.0}, {"member": "Ir(acac)3", "note": "No temperature can be given in RPBE. In the model all sites are alike, and each fragment and top has the best place that was found, so on this face every site can act as the step's edge, and the terraces have no paths of their own. The precursor's carbon has no sink in the model's main runs, so any that stays shuts the face, and limits the growth by assumption. A lack of deposition by the precursor alone, or a window's upper end, is therefore no sign that it's stable. Only bare C atoms and chains become graphite, so any other fragments can jam the face, and delay that by over 100 K.", "rev-vdW-DF2": 523.0, "r²SCAN+rVV10": 548.0, "optB88-vdW": 498.0}, {"member": "Ir(cod)Cp", "note": "With shared crowding, 648 K. In the model all sites are alike, and each fragment and top has the best place that was found, so on this face every site can act as the step's edge, and the terraces have no paths of their own. As the precursor lands, a ligand already lets go of much of its hold on the metal, so its binding includes that, and its first barriers aren't those of the whole molecule. Whether a search finds such a form is partly chance, and can make similar precursors' binding differ by over 2 eV. The precursor's carbon has no sink in the model's main runs, so any that stays shuts the face, and limits the growth by assumption. A lack of deposition by the precursor alone, or a window's upper end, is therefore no sign that it's stable. In the other limit, if its carbon can also become graphite with no barrier, which may be too easy, the precursor alone first goes on depositing at 400 °C in rev-vdW-DF2. Only bare C atoms and chains become graphite, so any other fragments can jam the face, and delay that by over 100 K.", "rev-vdW-DF2": 673.0, "r²SCAN+rVV10": 673.0, "optB88-vdW": 673.0, "RPBE": 573.0}, {"member": "Ir(hfac)(CO)2", "note": "No temperature can be given in rev-vdW-DF2, optB88-vdW and RPBE. In the model all sites are alike, and each fragment and top has the best place that was found, so on this face every site can act as the step's edge, and the terraces have no paths of their own. As the precursor lands, a ligand already lets go of much of its hold on the metal, so its binding includes that, and its first barriers aren't those of the whole molecule. Whether a search finds such a form is partly chance, and can make similar precursors' binding differ by over 2 eV. The precursor's carbon has no sink in the model's main runs, so any that stays shuts the face, and limits the growth by assumption. A lack of deposition by the precursor alone, or a window's upper end, is therefore no sign that it's stable. In the other limit, if its carbon can also become graphite with no barrier, which may be too easy, the precursor alone still stops up to 650 °C in rev-vdW-DF2. Other residues, or fragments that don't reach bare C, can still shut the face, so that is no sign of stability either.", "r²SCAN+rVV10": 923.0}, {"member": "IrCp(CO)2", "note": "In the model all sites are alike, and each fragment and top has the best place that was found, so on this face every site can act as the step's edge, and the terraces have no paths of their own. As the precursor lands, a ligand already lets go of much of its hold on the metal, so its binding includes that, and its first barriers aren't those of the whole molecule. Whether a search finds such a form is partly chance, and can make similar precursors' binding differ by over 2 eV. The precursor's carbon has no sink in the model's main runs, so any that stays shuts the face, and limits the growth by assumption. A lack of deposition by the precursor alone, or a window's upper end, is therefore no sign that it's stable. In the other limit, if its carbon can also become graphite with no barrier, which may be too easy, the precursor alone first goes on depositing at 425 °C in rev-vdW-DF2. Only bare C atoms and chains become graphite, so any other fragments can jam the face, and delay that by over 100 K.", "rev-vdW-DF2": 698.0, "r²SCAN+rVV10": 698.0, "optB88-vdW": 698.0, "RPBE": 648.0}]}, {"quantity": "the width of the film's window of self-limited growth up to 400 °C, in K (25 for each temperature in it)", "methods_and_checks": ["Our own mean-field simulations of thermal ALD on one face of the film, every 25 °C from 50 to 650 °C, with rate constants from plane-wave DFT: rev-vdW-DF2's structures and vibrations, and each functional's single points. Doses are 10 Pa of the precursor for 2 s and 100 Pa of each co-reactant for 10 s. optB88-vdW is close kin to rev-vdW-DF2, and RPBE has no dispersion, which can give a molecule a false barrier to landing. The model has only the film's own surface and buries free carbon only where a quantity says so, so it can miss the decomposition that ends a real window. It assumes that by-products never return, so that an uphill cycle can run, that a dose of Si or B limits itself, and that just one layer of a compound film can react in a cycle, and mixes freely. It also assumes that H and a co-reactant's own species don't crowd the precursor's, though in DFT's layers they do. Many windows rest on that, so a note gives rev-vdW-DF2's value with shared crowding where it differs. Each cycle has its own list of steps, whose choice can change a carbon-bearing precursor's growth hundreds of times, and decide whether there is any. A full layer can jam, since a step's products need their whole size in it, which can give a false lack of growth. Growth can be very sensitive to those sizes: making one residue 7% smaller cut one cycle's a hundredfold, and giving fragments that differ only in H their own sizes, in place of one, moved some onsets by over 200 K, in several functionals alike. Growth counts as the film's where it's near its composition, the precursor doesn't go on depositing with its residues, and no one foreign solid stays favoured, with over one atom a nm² of its foreign elements on the face, through all the doses (in unlimited growth, the precursor's) of the last cycle, or of most of the last ones where they swing. One usually is after some dose, so a real film may be impure. Growth doesn't count as self-limited where a longer dose of the precursor, or of a co-reactant with Al or Zn, was found to raise the deposit steeply, to several layers. All four functionals put every checked deposition from a halide, a carbonyl or RuO4 too far uphill, by about half of its enthalpy's mean size, so a lack of growth, or etching, may be false even where they agree. This model missed our pass mark against published processes (70% of each outcome right, and temperatures within 50 K, better than guessing their median and 75% in order). So did an earlier version, whose cases guided its changes. It ran at its own doses, on flat faces, and is fitted to no case, but wasn't built blind to any. Growth counted, self-limited or not, at any temperature that the paper tried, unless one foreign solid stayed favoured. The figures are rev-vdW-DF2's. Its new cases are too few for a pass. Of 6 processes that grew the metal, it grew it in 3, but all of those are just old cases with one more dose. In 6 that grew an oxide or a nitride, it grew no metal, but nothing else either. For 7 precursors, its temperatures of decomposition were a mean 219 K from the published ones (42% of the absolute temperature; +162 K with its sign), or 120 K (23%; +40 K) if their carbon can become graphite, against 85 K for guessing their median. Many of the published ones are only upper bounds, and one is disputed. On the old cases, which are no test of the changes, it grew the metal in 19 of the 24 that did (RPBE in 4, and rev-vdW-DF2 in 2 if every adsorbate crowds every other), and wrongly in 3 of the 11 that didn't. It was off by 78 K (16%; +58 K) in 18 lowest reported temperatures of growth, against 47 K for guessing, and by 267 K (50%; +255 K) in 8 of decomposition, or 126 K (24%; +37 K) with graphite, against 86 K. Temperatures outside 50 to 650 °C count as those ends, and without graphite 9 of the 15 precursors didn't decompose below 650 °C. Most of the processes that grew the metal burn the ligands of Ru, Rh or Ir, and none confirms the model's growth from a chloride, or of a silicide or an aluminide. The model also missed our pass mark on published processes for Co, Cu, Ni, Pt, W and four nitrides, with no silicide or aluminide among them. They were listed beforehand, but the model was then changed after runs on closely related cycles, and a few weren't calculated. In rev-vdW-DF2 it grew the metal in 13 of 15 that did (7 if every adsorbate crowds every other, and 4 in RPBE), though two of those were only a Cu precursor's own decomposition. The count stayed at 13 until more of nitrogen's steps were added, which made it 14, but that came after these results had been seen, so the gain is no test. It grew the metal in just 2 of 12 more that had been set aside as poorer tests. It grew a conducting nitride in 2 of 10 that did, and only from 450 °C. Of 28 that gave an oxide, another nitride or nothing, it wrongly grew the conductor in 11 (4 with that crowding), and nothing in 14. With O₂ or O₃ as the only co-reactant, all 12 processes of Co, Cu, Ni and W really gave oxides, but it gave the metal in 7. It was off by a mean 122 K (23% of the absolute temperature; +89 K with its sign) in 11 lowest reported temperatures of growth, most of all on the nitrides, against 79 K for guessing their median. In 11 temperatures of decomposition, many only bounds and none on Cu or Ni, it was off by 264 K (51%; +264 K), or 135 K (26%; +84 K) with graphite, against 66 K. Those figures count as 650 °C the 2 that didn't grow below that, and the 7 that didn't decompose (1 with graphite)."], "members": [{"member": "Ir(C2H4)2(acac)", "note": "With shared crowding, 200 K. The precursor's own deposition leaves 50 K of rev-vdW-DF2's window if its carbon can also become graphite with no barrier. The model keeps such atoms on top, for another dose to remove, so a real film may be less pure, or that solid. In the model all sites are alike, and each fragment and top has the best place that was found, so on this face every site can act as the step's edge, and the terraces have no paths of their own. The precursor's carbon has no sink in the model's main runs, so any that stays shuts the face, and limits the growth by assumption. A lack of deposition by the precursor alone, or a window's upper end, is therefore no sign that it's stable. In the other limit, if its carbon can also become graphite with no barrier, which may be too easy, the precursor alone first goes on depositing at 200 °C in rev-vdW-DF2. Only bare C atoms and chains become graphite, so any other fragments can jam the face, and delay that by over 100 K. IrO2 or IrO3 leaves as fast as its vapour pressure in the model allows at 325 and 400 to 650 °C in rev-vdW-DF2; 500 to 650 °C in r²SCAN+rVV10; 325 to 650 °C in optB88-vdW; 75 °C in RPBE. That rate is an upper bound, and the pressure can be several powers of ten off, so any etching, onset or end of growth there is unsure. Up to 400 °C the film is etched as IrO3 in only some functionals (400 °C in rev-vdW-DF2; 400 °C in optB88-vdW; 50 to 400 °C in RPBE), so that may be their error. At 50 °C that gas's vapour pressure is about 1e-21 Pa in rev-vdW-DF2, 1e-30 Pa in r²SCAN+rVV10, 1e-22 Pa in optB88-vdW and 1e2 Pa in RPBE.", "r²SCAN+rVV10": 275.0, "RPBE": 0.0}, {"member": "Ir(C2H4)2Cp", "note": "The model keeps such atoms on top, for another dose to remove, so a real film may be less pure, or that solid. In the model all sites are alike, and each fragment and top has the best place that was found, so on this face every site can act as the step's edge, and the terraces have no paths of their own. As the precursor lands, a ligand already lets go of much of its hold on the metal, so its binding includes that, and its first barriers aren't those of the whole molecule. Whether a search finds such a form is partly chance, and can make similar precursors' binding differ by over 2 eV. The precursor's carbon has no sink in the model's main runs, so any that stays shuts the face, and limits the growth by assumption. A lack of deposition by the precursor alone, or a window's upper end, is therefore no sign that it's stable. In the other limit, if its carbon can also become graphite with no barrier, which may be too easy, the precursor alone first goes on depositing at 400 °C in rev-vdW-DF2. Only bare C atoms and chains become graphite, so any other fragments can jam the face, and delay that by over 100 K. IrO2 or IrO3 leaves as fast as its vapour pressure in the model allows at 325 and 400 to 650 °C in rev-vdW-DF2; 500 to 650 °C in r²SCAN+rVV10; 325 to 650 °C in optB88-vdW; 75 °C in RPBE. That rate is an upper bound, and the pressure can be several powers of ten off, so any etching, onset or end of growth there is unsure. Up to 400 °C the film is etched as IrO3 in only some functionals (400 °C in rev-vdW-DF2; 50 to 400 °C in RPBE), so that may be their error. At 50 °C that gas's vapour pressure is about 1e-21 Pa in rev-vdW-DF2, 1e-30 Pa in r²SCAN+rVV10, 1e-22 Pa in optB88-vdW and 1e2 Pa in RPBE.", "r²SCAN+rVV10": 175.0, "RPBE": 0.0}, {"member": "Ir(CH2CHCH2)(CO)3", "note": "In the model all sites are alike, and each fragment and top has the best place that was found, so on this face every site can act as the step's edge, and the terraces have no paths of their own. As the precursor lands, a ligand already lets go of much of its hold on the metal, so its binding includes that, and its first barriers aren't those of the whole molecule. Whether a search finds such a form is partly chance, and can make similar precursors' binding differ by over 2 eV. The precursor's carbon has no sink in the model's main runs, so any that stays shuts the face, and limits the growth by assumption. A lack of deposition by the precursor alone, or a window's upper end, is therefore no sign that it's stable. In the other limit, if its carbon can also become graphite with no barrier, which may be too easy, the precursor alone first goes on depositing at 50 °C in rev-vdW-DF2. Only bare C atoms and chains become graphite, so any other fragments can jam the face, and delay that by over 100 K. IrO2 or IrO3 leaves as fast as its vapour pressure in the model allows at 325 and 400 to 650 °C in rev-vdW-DF2; 500 to 650 °C in r²SCAN+rVV10; 325 to 650 °C in optB88-vdW; 75 °C in RPBE. That rate is an upper bound, and the pressure can be several powers of ten off, so any etching, onset or end of growth there is unsure. Up to 400 °C the film is etched as IrO3 in only some functionals (50 to 400 °C in RPBE), so that may be their error. At 50 °C that gas's vapour pressure is about 1e-21 Pa in rev-vdW-DF2, 1e-30 Pa in r²SCAN+rVV10, 1e-22 Pa in optB88-vdW and 1e2 Pa in RPBE.", "RPBE": 0.0}, {"member": "Ir(CH2CHCH2)3", "note": "With shared crowding, 0 K. The precursor's own deposition leaves 0 K of rev-vdW-DF2's window if its carbon can also become graphite with no barrier. The model keeps such atoms on top, for another dose to remove, so a real film may be less pure, or that solid. In the model all sites are alike, and each fragment and top has the best place that was found, so on this face every site can act as the step's edge, and the terraces have no paths of their own. As the precursor lands, a ligand already lets go of much of its hold on the metal, so its binding includes that, and its first barriers aren't those of the whole molecule. Whether a search finds such a form is partly chance, and can make similar precursors' binding differ by over 2 eV. The precursor's carbon has no sink in the model's main runs, so any that stays shuts the face, and limits the growth by assumption. A lack of deposition by the precursor alone, or a window's upper end, is therefore no sign that it's stable. In the other limit, if its carbon can also become graphite with no barrier, which may be too easy, the precursor alone first goes on depositing at 50 °C in rev-vdW-DF2. Only bare C atoms and chains become graphite, so any other fragments can jam the face, and delay that by over 100 K. IrO2 or IrO3 leaves as fast as its vapour pressure in the model allows at 325 and 400 to 650 °C in rev-vdW-DF2; 500 to 650 °C in r²SCAN+rVV10; 325 to 650 °C in optB88-vdW; 75 °C in RPBE. That rate is an upper bound, and the pressure can be several powers of ten off, so any etching, onset or end of growth there is unsure. Only thresholds tell the two apart, so it may still rise in step with the dose. Up to 400 °C the film is etched as IrO3 in only some functionals (50 to 400 °C in RPBE), so that may be their error. At 50 °C that gas's vapour pressure is about 1e-21 Pa in rev-vdW-DF2, 1e-30 Pa in r²SCAN+rVV10, 1e-22 Pa in optB88-vdW and 1e2 Pa in RPBE.", "r²SCAN+rVV10": 25.0, "RPBE": 0.0}, {"member": "Ir(CH2CHCHCH2)Cp", "note": "With shared crowding, 75 K. The precursor's own deposition leaves 150 K of rev-vdW-DF2's window if its carbon can also become graphite with no barrier. The model keeps such atoms on top, for another dose to remove, so a real film may be less pure, or that solid. In the model all sites are alike, and each fragment and top has the best place that was found, so on this face every site can act as the step's edge, and the terraces have no paths of their own. As the precursor lands, a ligand already lets go of much of its hold on the metal, so its binding includes that, and its first barriers aren't those of the whole molecule. Whether a search finds such a form is partly chance, and can make similar precursors' binding differ by over 2 eV. The precursor's carbon has no sink in the model's main runs, so any that stays shuts the face, and limits the growth by assumption. A lack of deposition by the precursor alone, or a window's upper end, is therefore no sign that it's stable. In the other limit, if its carbon can also become graphite with no barrier, which may be too easy, the precursor alone first goes on depositing at 375 °C in rev-vdW-DF2. Only bare C atoms and chains become graphite, so any other fragments can jam the face, and delay that by over 100 K. IrO2 or IrO3 leaves as fast as its vapour pressure in the model allows at 325 and 400 to 650 °C in rev-vdW-DF2; 500 to 650 °C in r²SCAN+rVV10; 325 to 650 °C in optB88-vdW; 75 °C in RPBE. That rate is an upper bound, and the pressure can be several powers of ten off, so any etching, onset or end of growth there is unsure. At 200 °C in optB88-vdW the cycles don't settle, but swing, and their mean is given. Such swings need the model's uniform layer, and may not be real. Up to 400 °C the film is etched as IrO3 in only some functionals (400 °C in rev-vdW-DF2; 50 to 400 °C in RPBE), so that may be their error. At 50 °C that gas's vapour pressure is about 1e-21 Pa in rev-vdW-DF2, 1e-30 Pa in r²SCAN+rVV10, 1e-22 Pa in optB88-vdW and 1e2 Pa in RPBE.", "r²SCAN+rVV10": 150.0, "RPBE": 0.0}, {"member": "Ir(EtCp)(chd)", "note": "The model keeps such atoms on top, for another dose to remove, so a real film may be less pure, or that solid. At 575 °C in r²SCAN+rVV10; 150 °C in optB88-vdW the deposit rises in step with the precursor's dose, though the precursor alone deposits almost nothing. That run has only the shared steps, and may crowd the precursor's own O, N or Si differently, so either result may be false. In the model all sites are alike, and each fragment and top has the best place that was found, so on this face every site can act as the step's edge, and the terraces have no paths of their own. As the precursor lands, a ligand already lets go of much of its hold on the metal, so its binding includes that, and its first barriers aren't those of the whole molecule. Whether a search finds such a form is partly chance, and can make similar precursors' binding differ by over 2 eV. The precursor's carbon has no sink in the model's main runs, so any that stays shuts the face, and limits the growth by assumption. A lack of deposition by the precursor alone, or a window's upper end, is therefore no sign that it's stable. In the other limit, if its carbon can also become graphite with no barrier, which may be too easy, the precursor alone first goes on depositing at 50 °C in rev-vdW-DF2. Only bare C atoms and chains become graphite, so any other fragments can jam the face, and delay that by over 100 K. IrO2 or IrO3 leaves as fast as its vapour pressure in the model allows at 325 and 400 to 650 °C in rev-vdW-DF2; 500 to 650 °C in r²SCAN+rVV10; 325 to 650 °C in optB88-vdW; 75 °C in RPBE. That rate is an upper bound, and the pressure can be several powers of ten off, so any etching, onset or end of growth there is unsure. Only thresholds tell the two apart, so it may still rise in step with the dose. Up to 400 °C the film is etched as IrO3 in only some functionals (400 °C in rev-vdW-DF2; 75 to 400 °C in RPBE), so that may be their error. At 75 °C that gas's vapour pressure is about 1e-19 Pa in rev-vdW-DF2, 1e-27 Pa in r²SCAN+rVV10, 1e-20 Pa in optB88-vdW and 1e2 Pa in RPBE.", "RPBE": 0.0}, {"member": "Ir(EtCp)(cod)", "note": "With shared crowding, 0 K. The precursor's own deposition leaves 50 K of rev-vdW-DF2's window if its carbon can also become graphite with no barrier. The model keeps such atoms on top, for another dose to remove, so a real film may be less pure, or that solid. In the model all sites are alike, and each fragment and top has the best place that was found, so on this face every site can act as the step's edge, and the terraces have no paths of their own. As the precursor lands, a ligand already lets go of much of its hold on the metal, so its binding includes that, and its first barriers aren't those of the whole molecule. Whether a search finds such a form is partly chance, and can make similar precursors' binding differ by over 2 eV. The precursor's carbon has no sink in the model's main runs, so any that stays shuts the face, and limits the growth by assumption. A lack of deposition by the precursor alone, or a window's upper end, is therefore no sign that it's stable. In the other limit, if its carbon can also become graphite with no barrier, which may be too easy, the precursor alone first goes on depositing at 375 °C in rev-vdW-DF2. Only bare C atoms and chains become graphite, so any other fragments can jam the face, and delay that by over 100 K. IrO2 or IrO3 leaves as fast as its vapour pressure in the model allows at 325 and 400 to 650 °C in rev-vdW-DF2; 500 to 650 °C in r²SCAN+rVV10; 325 to 650 °C in optB88-vdW; 75 °C in RPBE. That rate is an upper bound, and the pressure can be several powers of ten off, so any etching, onset or end of growth there is unsure. Such swings need the model's uniform layer, and may not be real. Up to 400 °C the film is etched as IrO3 in only some functionals (400 °C in rev-vdW-DF2; 400 °C in optB88-vdW; 50 to 400 °C in RPBE), so that may be their error. At 50 °C that gas's vapour pressure is about 1e-21 Pa in rev-vdW-DF2, 1e-30 Pa in r²SCAN+rVV10, 1e-22 Pa in optB88-vdW and 1e2 Pa in RPBE.", "r²SCAN+rVV10": 75.0, "RPBE": 0.0}, {"member": "Ir(MeCp)(chd)", "note": "With shared crowding, 25 K. The precursor's own deposition leaves 0 K of rev-vdW-DF2's window if its carbon can also become graphite with no barrier. At 375 °C rev-vdW-DF2 favours solid C after Ir(MeCp)(chd), by 0.79 eV an atom; and C after O3, by 1.44 eV an atom. The model keeps such atoms on top, for another dose to remove, so a real film may be less pure, or that solid. At 575 °C in r²SCAN+rVV10 the deposit rises in step with the precursor's dose, though the precursor alone deposits almost nothing. That run has only the shared steps, and may crowd the precursor's own O, N or Si differently, so either result may be false. In the model all sites are alike, and each fragment and top has the best place that was found, so on this face every site can act as the step's edge, and the terraces have no paths of their own. As the precursor lands, a ligand already lets go of much of its hold on the metal, so its binding includes that, and its first barriers aren't those of the whole molecule. Whether a search finds such a form is partly chance, and can make similar precursors' binding differ by over 2 eV. The precursor's carbon has no sink in the model's main runs, so any that stays shuts the face, and limits the growth by assumption. A lack of deposition by the precursor alone, or a window's upper end, is therefore no sign that it's stable. In the other limit, if its carbon can also become graphite with no barrier, which may be too easy, the precursor alone first goes on depositing at 75 °C in rev-vdW-DF2. Only bare C atoms and chains become graphite, so any other fragments can jam the face, and delay that by over 100 K. IrO2 or IrO3 leaves as fast as its vapour pressure in the model allows at 325 and 400 to 650 °C in rev-vdW-DF2; 500 to 650 °C in r²SCAN+rVV10; 325 to 650 °C in optB88-vdW; 75 °C in RPBE. That rate is an upper bound, and the pressure can be several powers of ten off, so any etching, onset or end of growth there is unsure. Growth counts as self-limited at 200 to 375 °C in rev-vdW-DF2, though it's unlimited at a lower temperature. Only thresholds tell the two apart, so it may still rise in step with the dose. Growth counts as self-limited at 525 to 550 °C in r²SCAN+rVV10, but may not be saturated, since at up to 100 K less the deposit rises steeply with a longer dose. Up to 400 °C the film is etched as IrO3 in only some functionals (50 to 400 °C in RPBE), so that may be their error. At 50 °C that gas's vapour pressure is about 1e-21 Pa in rev-vdW-DF2, 1e-30 Pa in r²SCAN+rVV10, 1e-22 Pa in optB88-vdW and 1e2 Pa in RPBE.", "RPBE": 0.0}, {"member": "Ir(MeCp)(cod)", "note": "With shared crowding, 0 K. The precursor's own deposition leaves 200 K of rev-vdW-DF2's window if its carbon can also become graphite with no barrier. The model keeps such atoms on top, for another dose to remove, so a real film may be less pure, or that solid. In the model all sites are alike, and each fragment and top has the best place that was found, so on this face every site can act as the step's edge, and the terraces have no paths of their own. As the precursor lands, a ligand already lets go of much of its hold on the metal, so its binding includes that, and its first barriers aren't those of the whole molecule. Whether a search finds such a form is partly chance, and can make similar precursors' binding differ by over 2 eV. The precursor's carbon has no sink in the model's main runs, so any that stays shuts the face, and limits the growth by assumption. A lack of deposition by the precursor alone, or a window's upper end, is therefore no sign that it's stable. In the other limit, if its carbon can also become graphite with no barrier, which may be too easy, the precursor alone first goes on depositing at 375 °C in rev-vdW-DF2. Only bare C atoms and chains become graphite, so any other fragments can jam the face, and delay that by over 100 K. IrO2 or IrO3 leaves as fast as its vapour pressure in the model allows at 325 and 400 to 650 °C in rev-vdW-DF2; 500 to 650 °C in r²SCAN+rVV10; 325 to 650 °C in optB88-vdW; 75 °C in RPBE. That rate is an upper bound, and the pressure can be several powers of ten off, so any etching, onset or end of growth there is unsure. Such swings need the model's uniform layer, and may not be real. Up to 400 °C the film is etched as IrO3 in only some functionals (400 °C in rev-vdW-DF2; 400 °C in optB88-vdW; 50 to 400 °C in RPBE), so that may be their error. At 50 °C that gas's vapour pressure is about 1e-21 Pa in rev-vdW-DF2, 1e-30 Pa in r²SCAN+rVV10, 1e-22 Pa in optB88-vdW and 1e2 Pa in RPBE.", "r²SCAN+rVV10": 225.0, "RPBE": 0.0}, {"member": "Ir(acac)(CO)2", "note": "With shared crowding, 200 K. The precursor's own deposition leaves 50 K of rev-vdW-DF2's window if its carbon can also become graphite with no barrier. The model keeps such atoms on top, for another dose to remove, so a real film may be less pure, or that solid. In the model all sites are alike, and each fragment and top has the best place that was found, so on this face every site can act as the step's edge, and the terraces have no paths of their own. As the precursor lands, a ligand already lets go of much of its hold on the metal, so its binding includes that, and its first barriers aren't those of the whole molecule. Whether a search finds such a form is partly chance, and can make similar precursors' binding differ by over 2 eV. The precursor's carbon has no sink in the model's main runs, so any that stays shuts the face, and limits the growth by assumption. A lack of deposition by the precursor alone, or a window's upper end, is therefore no sign that it's stable. In the other limit, if its carbon can also become graphite with no barrier, which may be too easy, the precursor alone first goes on depositing at 200 °C in rev-vdW-DF2. Only bare C atoms and chains become graphite, so any other fragments can jam the face, and delay that by over 100 K. IrO2 or IrO3 leaves as fast as its vapour pressure in the model allows at 325 and 400 to 650 °C in rev-vdW-DF2; 500 to 650 °C in r²SCAN+rVV10; 325 to 650 °C in optB88-vdW; 75 °C in RPBE. That rate is an upper bound, and the pressure can be several powers of ten off, so any etching, onset or end of growth there is unsure. Up to 400 °C the film is etched as IrO3 in only some functionals (400 °C in rev-vdW-DF2; 50 to 400 °C in RPBE), so that may be their error. At 50 °C that gas's vapour pressure is about 1e-21 Pa in rev-vdW-DF2, 1e-30 Pa in r²SCAN+rVV10, 1e-22 Pa in optB88-vdW and 1e2 Pa in RPBE.", "r²SCAN+rVV10": 275.0, "RPBE": 0.0}, {"member": "Ir(acac)3", "note": "The precursor's own deposition leaves 75 K of rev-vdW-DF2's window if its carbon can also become graphite with no barrier. The model keeps such atoms on top, for another dose to remove, so a real film may be less pure, or that solid. In the model all sites are alike, and each fragment and top has the best place that was found, so on this face every site can act as the step's edge, and the terraces have no paths of their own. The precursor's carbon has no sink in the model's main runs, so any that stays shuts the face, and limits the growth by assumption. A lack of deposition by the precursor alone, or a window's upper end, is therefore no sign that it's stable. Only bare C atoms and chains become graphite, so any other fragments can jam the face, and delay that by over 100 K. IrO2 or IrO3 leaves as fast as its vapour pressure in the model allows at 325 and 400 to 650 °C in rev-vdW-DF2; 500 to 650 °C in r²SCAN+rVV10; 325 to 650 °C in optB88-vdW; 75 °C in RPBE. That rate is an upper bound, and the pressure can be several powers of ten off, so any etching, onset or end of growth there is unsure. Up to 400 °C the film is etched as IrO3 in only some functionals (400 °C in rev-vdW-DF2; 400 °C in optB88-vdW; 50 to 400 °C in RPBE), so that may be their error. At 50 °C that gas's vapour pressure is about 1e-21 Pa in rev-vdW-DF2, 1e-30 Pa in r²SCAN+rVV10, 1e-22 Pa in optB88-vdW and 1e2 Pa in RPBE.", "r²SCAN+rVV10": 250.0, "RPBE": 0.0}, {"member": "Ir(cod)Cp", "note": "With shared crowding, 75 K. The model keeps such atoms on top, for another dose to remove, so a real film may be less pure, or that solid. In the model all sites are alike, and each fragment and top has the best place that was found, so on this face every site can act as the step's edge, and the terraces have no paths of their own. As the precursor lands, a ligand already lets go of much of its hold on the metal, so its binding includes that, and its first barriers aren't those of the whole molecule. Whether a search finds such a form is partly chance, and can make similar precursors' binding differ by over 2 eV. The precursor's carbon has no sink in the model's main runs, so any that stays shuts the face, and limits the growth by assumption. A lack of deposition by the precursor alone, or a window's upper end, is therefore no sign that it's stable. In the other limit, if its carbon can also become graphite with no barrier, which may be too easy, the precursor alone first goes on depositing at 400 °C in rev-vdW-DF2. Only bare C atoms and chains become graphite, so any other fragments can jam the face, and delay that by over 100 K. IrO2 or IrO3 leaves as fast as its vapour pressure in the model allows at 325 and 400 to 650 °C in rev-vdW-DF2; 500 to 650 °C in r²SCAN+rVV10; 325 to 650 °C in optB88-vdW; 75 °C in RPBE. That rate is an upper bound, and the pressure can be several powers of ten off, so any etching, onset or end of growth there is unsure. Such swings need the model's uniform layer, and may not be real. Up to 400 °C the film is etched as IrO3 in only some functionals (400 °C in rev-vdW-DF2; 400 °C in optB88-vdW; 50 to 400 °C in RPBE), so that may be their error. At 50 °C that gas's vapour pressure is about 1e-21 Pa in rev-vdW-DF2, 1e-30 Pa in r²SCAN+rVV10, 1e-22 Pa in optB88-vdW and 1e2 Pa in RPBE.", "r²SCAN+rVV10": 225.0, "RPBE": 0.0}, {"member": "Ir(hfac)(CO)2", "note": "With shared crowding, 150 K. The model keeps such atoms on top, for another dose to remove, so a real film may be less pure, or that solid. In the model all sites are alike, and each fragment and top has the best place that was found, so on this face every site can act as the step's edge, and the terraces have no paths of their own. As the precursor lands, a ligand already lets go of much of its hold on the metal, so its binding includes that, and its first barriers aren't those of the whole molecule. Whether a search finds such a form is partly chance, and can make similar precursors' binding differ by over 2 eV. The precursor's carbon has no sink in the model's main runs, so any that stays shuts the face, and limits the growth by assumption. A lack of deposition by the precursor alone, or a window's upper end, is therefore no sign that it's stable. In the other limit, if its carbon can also become graphite with no barrier, which may be too easy, the precursor alone still stops up to 650 °C in rev-vdW-DF2. Other residues, or fragments that don't reach bare C, can still shut the face, so that is no sign of stability either. IrO2 or IrO3 leaves as fast as its vapour pressure in the model allows at 325 and 400 to 650 °C in rev-vdW-DF2; 500 to 650 °C in r²SCAN+rVV10; 325 to 650 °C in optB88-vdW; 75 °C in RPBE. That rate is an upper bound, and the pressure can be several powers of ten off, so any etching, onset or end of growth there is unsure. At 200 °C in rev-vdW-DF2; 200 °C in optB88-vdW the cycles don't settle, but swing, and their mean is given. Such swings need the model's uniform layer, and may not be real. Up to 400 °C the film is etched as IrO3 in only some functionals (400 °C in rev-vdW-DF2; 50 to 400 °C in RPBE), so that may be their error. At 50 °C that gas's vapour pressure is about 1e-21 Pa in rev-vdW-DF2, 1e-30 Pa in r²SCAN+rVV10, 1e-22 Pa in optB88-vdW and 1e2 Pa in RPBE.", "r²SCAN+rVV10": 300.0, "RPBE": 0.0}, {"member": "IrCp(CO)2", "note": "With shared crowding, 150 K. The model keeps such atoms on top, for another dose to remove, so a real film may be less pure, or that solid. In the model all sites are alike, and each fragment and top has the best place that was found, so on this face every site can act as the step's edge, and the terraces have no paths of their own. As the precursor lands, a ligand already lets go of much of its hold on the metal, so its binding includes that, and its first barriers aren't those of the whole molecule. Whether a search finds such a form is partly chance, and can make similar precursors' binding differ by over 2 eV. The precursor's carbon has no sink in the model's main runs, so any that stays shuts the face, and limits the growth by assumption. A lack of deposition by the precursor alone, or a window's upper end, is therefore no sign that it's stable. In the other limit, if its carbon can also become graphite with no barrier, which may be too easy, the precursor alone first goes on depositing at 425 °C in rev-vdW-DF2. Only bare C atoms and chains become graphite, so any other fragments can jam the face, and delay that by over 100 K. IrO2 or IrO3 leaves as fast as its vapour pressure in the model allows at 325 and 400 to 650 °C in rev-vdW-DF2; 500 to 650 °C in r²SCAN+rVV10; 325 to 650 °C in optB88-vdW; 75 °C in RPBE. That rate is an upper bound, and the pressure can be several powers of ten off, so any etching, onset or end of growth there is unsure. Up to 400 °C the film is etched as IrO3 in only some functionals (50 to 400 °C in RPBE), so that may be their error. At 50 °C that gas's vapour pressure is about 1e-21 Pa in rev-vdW-DF2, 1e-30 Pa in r²SCAN+rVV10, 1e-22 Pa in optB88-vdW and 1e2 Pa in RPBE.", "r²SCAN+rVV10": 175.0, "RPBE": 0.0}]}]}